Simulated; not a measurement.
{"series": "Thermal ALD on Ru(0001) with CH3CH2I and then H2", "what_changes": "the metal's precursor", "about": "These values are gathered from the members' own records, and the series may have further members that aren't given here. A pair of members is compared in the methods that have both. The methods disagree on it if two put it in opposite orders, each by more than any stated margin, and it's otherwise too close to tell if one is within that margin. Signs are counted likewise. A percentage is null where the mean size is within the margin. Agreement between methods doesn't show that they're right.", "quantities": [{"quantity": "the lowest temperature at which the film grows, limited or not, in K", "methods_and_checks": ["Our own mean-field simulations of thermal ALD on one face of the film, every 25 °C from 50 to 650 °C, with rate constants from plane-wave DFT: rev-vdW-DF2's structures and vibrations, and each functional's single points. Doses are 10 Pa of the precursor for 2 s and 100 Pa of each co-reactant for 10 s. optB88-vdW is close kin to rev-vdW-DF2, and RPBE has no dispersion, which can give a molecule a false barrier to landing. The model has only the film's own surface and buries free carbon only where a quantity says so, so it can miss the decomposition that ends a real window. It assumes that by-products never return, so that an uphill cycle can run, that a dose of Si or B limits itself, and that just one layer of a compound film can react in a cycle, and mixes freely. It also assumes that H and a co-reactant's own species don't crowd the precursor's, though in DFT's layers they do. Many windows rest on that, so a note gives rev-vdW-DF2's value with shared crowding where it differs. Each cycle has its own list of steps, whose choice can change a carbon-bearing precursor's growth hundreds of times, and decide whether there is any. A full layer can jam, since a step's products need their whole size in it, which can give a false lack of growth. Growth counts as the film's where it's near its composition, the precursor doesn't go on depositing with its residues, and no one foreign solid stays favoured, with over one atom a nm² of its foreign elements on the face, through all the doses (in unlimited growth, the precursor's) of the last cycle, or of most of the last ones where they swing. One usually is after some dose, so a real film may be impure. Growth doesn't count as self-limited where a longer dose of the precursor, or of a co-reactant with Al or Zn, was found to raise the deposit steeply, to several layers. All four functionals put every checked deposition from a halide, a carbonyl or RuO4 too far uphill, by about half of its enthalpy's mean size, so a lack of growth, or etching, may be false even where they agree. This model missed our pass mark against published processes (70% of each outcome right, and temperatures within 50 K, better than guessing their median and 75% in order). So did an earlier version, whose cases guided its changes. It ran at its own doses, on flat faces, and is fitted to no case, but wasn't built blind to any. Growth counted, self-limited or not, at any temperature that the paper tried, unless one foreign solid stayed favoured. The figures are rev-vdW-DF2's. Its new cases are too few for a pass. Of 6 processes that grew the metal, it grew it in 3, but all of those are just old cases with one more dose. In 6 that grew an oxide or a nitride, it grew no metal, but nothing else either. For 7 precursors, its temperatures of decomposition were a mean 219 K from the published ones (42% of the absolute temperature; +162 K with its sign), or 120 K (23%; +40 K) if their carbon can become graphite, against 85 K for guessing their median. Many of the published ones are only upper bounds, and one is disputed. On the old cases, which are no test of the changes, it grew the metal in 19 of the 24 that did (RPBE in 4, and rev-vdW-DF2 in 2 if every adsorbate crowds every other), and wrongly in 3 of the 11 that didn't. It was off by 78 K (16%; +58 K) in 18 lowest reported temperatures of growth, against 47 K for guessing, and by 267 K (50%; +255 K) in 8 of decomposition, or 126 K (24%; +37 K) with graphite, against 86 K. Temperatures outside 50 to 650 °C count as those ends, and without graphite 9 of the 15 precursors didn't decompose below 650 °C. Most of the processes that grew the metal burn the ligands of Ru, Rh or Ir, and none confirms the model's growth from a chloride, or of a silicide or an aluminide. The model also missed our pass mark on published processes for Co, Cu, Ni, Pt, W and four nitrides, with no silicide or aluminide among them. They were listed beforehand, but the model was then changed after runs on closely related cycles, and a few weren't calculated. In rev-vdW-DF2 it grew the metal in 13 of 15 that did (7 if every adsorbate crowds every other, and 4 in RPBE), though two of those were only a Cu precursor's own decomposition. The count stayed at 13 until more of nitrogen's steps were added, which made it 14, but that came after these results had been seen, so the gain is no test. It grew the metal in just 2 of 12 more that had been set aside as poorer tests. It grew a conducting nitride in 2 of 10 that did, and only from 450 °C. Of 28 that gave an oxide, another nitride or nothing, it wrongly grew the conductor in 11 (4 with that crowding), and nothing in 14. With O₂ or O₃ as the only co-reactant, all 12 processes of Co, Cu, Ni and W really gave oxides, but it gave the metal in 7. It was off by a mean 122 K (23% of the absolute temperature; +89 K with its sign) in 11 lowest reported temperatures of growth, most of all on the nitrides, against 79 K for guessing their median. In 11 temperatures of decomposition, many only bounds and none on Cu or Ni, it was off by 264 K (51%; +264 K), or 135 K (26%; +84 K) with graphite, against 66 K. Those figures count as 650 °C the 2 that didn't grow below that, and the 7 that didn't decompose (1 with graphite)."], "members": [{"member": "Ru(C2H5)Cp(CO)2", "note": "How much of it would form wasn't calculated. The precursor's carbon has no sink in the model's main runs, so any that stays shuts the face, and limits the growth by assumption. A lack of deposition by the precursor alone, or a window's upper end, is therefore no sign that it's stable. In the other limit, if its carbon can also become graphite with no barrier, which may be too easy, the precursor alone first goes on depositing at 375 °C in rev-vdW-DF2. Only bare C atoms and chains become graphite, so any other fragments can jam the face, and delay that by over 100 K. At 325 °C in rev-vdW-DF2; 350 °C in r²SCAN+rVV10 the cycles don't settle, but swing, and their mean is given. Such swings need the model's uniform layer, and may not be real."}, {"member": "Ru(C6H6)(chd)", "note": "How much of it would form wasn't calculated. The precursor's carbon has no sink in the model's main runs, so any that stays shuts the face, and limits the growth by assumption. A lack of deposition by the precursor alone, or a window's upper end, is therefore no sign that it's stable. In the other limit, if its carbon can also become graphite with no barrier, which may be too easy, the precursor alone first goes on depositing at 50 °C in rev-vdW-DF2. Only bare C atoms and chains become graphite, so any other fragments can jam the face, and delay that by over 100 K. Growth counts as self-limited at 400 to 650 °C in rev-vdW-DF2; 325 to 650 °C in r²SCAN+rVV10; 350 to 650 °C in optB88-vdW, though it's unlimited at a lower temperature. Only thresholds tell the two apart, so it may still rise in step with the dose. "}, {"member": "Ru(C6H6)(tmm)", "note": "The cycles already deposit from 423 K in rev-vdW-DF2 (solid C), 523 K in r²SCAN+rVV10 (solid C) and 423 K in optB88-vdW (solid C), and only the favouring of that solid keeps this from counting. How much of it would form wasn't calculated. The precursor's carbon has no sink in the model's main runs, so any that stays shuts the face, and limits the growth by assumption. A lack of deposition by the precursor alone, or a window's upper end, is therefore no sign that it's stable. In the other limit, if its carbon can also become graphite with no barrier, which may be too easy, the precursor alone first goes on depositing at 275 °C in rev-vdW-DF2. Only bare C atoms and chains become graphite, so any other fragments can jam the face, and delay that by over 100 K. ", "r²SCAN+rVV10": 598.0}, {"member": "Ru(CH2CHCH2)2(cod)", "note": "The cycles already deposit from 723 K in rev-vdW-DF2 (solid C), 673 K in r²SCAN+rVV10 (solid C) and 673 K in optB88-vdW (solid C), and only the favouring of that solid keeps this from counting. How much of it would form wasn't calculated. The precursor's carbon has no sink in the model's main runs, so any that stays shuts the face, and limits the growth by assumption. A lack of deposition by the precursor alone, or a window's upper end, is therefore no sign that it's stable. In the other limit, if its carbon can also become graphite with no barrier, which may be too easy, the precursor alone first goes on depositing at 350 °C in rev-vdW-DF2. Only bare C atoms and chains become graphite, so any other fragments can jam the face, and delay that by over 100 K."}, {"member": "Ru(CH2CHCHCH2)(CO)3", "note": "The cycles already deposit from 598 K in rev-vdW-DF2 (solid C), 598 K in optB88-vdW (solid C) and 498 K in RPBE (solid C), and only the favouring of that solid keeps this from counting. How much of it would form wasn't calculated. As the precursor lands, a ligand already lets go of much of its hold on the metal, so its binding includes that, and its first barriers aren't those of the whole molecule. Whether a search finds such a form is partly chance, and can make similar precursors' binding differ by over 2 eV. The precursor's carbon has no sink in the model's main runs, so any that stays shuts the face, and limits the growth by assumption. A lack of deposition by the precursor alone, or a window's upper end, is therefore no sign that it's stable. In the other limit, if its carbon can also become graphite with no barrier, which may be too easy, the precursor alone first goes on depositing at 250 °C in rev-vdW-DF2. Only bare C atoms and chains become graphite, so any other fragments can jam the face, and delay that by over 100 K."}, {"member": "Ru(CH2CHCHCH2)(PhEt)", "note": "The cycles already deposit from 573 K in rev-vdW-DF2 (solid C), 548 K in r²SCAN+rVV10 (solid C), 548 K in optB88-vdW (solid C) and 873 K in RPBE (solid C), and only the favouring of that solid keeps this from counting. How much of it would form wasn't calculated. As the precursor lands, a ligand already lets go of much of its hold on the metal, so its binding includes that, and its first barriers aren't those of the whole molecule. Whether a search finds such a form is partly chance, and can make similar precursors' binding differ by over 2 eV. The precursor's carbon has no sink in the model's main runs, so any that stays shuts the face, and limits the growth by assumption. A lack of deposition by the precursor alone, or a window's upper end, is therefore no sign that it's stable. Only bare C atoms and chains become graphite, so any other fragments can jam the face, and delay that by over 100 K.", "r²SCAN+rVV10": 673.0}, {"member": "Ru(CH3)Cp(CO)2", "note": "The cycles already deposit from 648 K in rev-vdW-DF2 (solid C), 648 K in r²SCAN+rVV10 (solid C), 648 K in optB88-vdW (solid C) and 798 K in RPBE (solid C), and only the favouring of that solid keeps this from counting. How much of it would form wasn't calculated. The precursor's carbon has no sink in the model's main runs, so any that stays shuts the face, and limits the growth by assumption. A lack of deposition by the precursor alone, or a window's upper end, is therefore no sign that it's stable. In the other limit, if its carbon can also become graphite with no barrier, which may be too easy, the precursor alone first goes on depositing at 400 °C in rev-vdW-DF2. Only bare C atoms and chains become graphite, so any other fragments can jam the face, and delay that by over 100 K. At 375 °C in rev-vdW-DF2; 350 to 375 °C in optB88-vdW the cycles don't settle, but swing, and their mean is given. Such swings need the model's uniform layer, and may not be real."}, {"member": "Ru(CO)5", "note": "Perhaps lower in optB88-vdW. With shared crowding, 348 K. How much of it would form wasn't calculated. The precursor's carbon has no sink in the model's main runs, so any that stays shuts the face, and limits the growth by assumption. A lack of deposition by the precursor alone, or a window's upper end, is therefore no sign that it's stable. In the other limit, if its carbon can also become graphite with no barrier, which may be too easy, the precursor alone first goes on depositing at 75 °C in rev-vdW-DF2. Only bare C atoms and chains become graphite, so any other fragments can jam the face, and delay that by over 100 K. Only thresholds tell the two apart, so it may still rise in step with the dose."}, {"member": "Ru(EtCp)(dmpd)", "note": "The cycles already deposit from 698 K in rev-vdW-DF2 (solid C), 573 K in r²SCAN+rVV10 (solid C) and 698 K in optB88-vdW (solid C), and only the favouring of that solid keeps this from counting. How much of it would form wasn't calculated. The precursor's carbon has no sink in the model's main runs, so any that stays shuts the face, and limits the growth by assumption. A lack of deposition by the precursor alone, or a window's upper end, is therefore no sign that it's stable. In the other limit, if its carbon can also become graphite with no barrier, which may be too easy, the precursor alone first goes on depositing at 250 °C in rev-vdW-DF2. Only bare C atoms and chains become graphite, so any other fragments can jam the face, and delay that by over 100 K."}, {"member": "Ru(EtCp)2", "note": "How much of it would form wasn't calculated. The precursor's carbon has no sink in the model's main runs, so any that stays shuts the face, and limits the growth by assumption. A lack of deposition by the precursor alone, or a window's upper end, is therefore no sign that it's stable. In the other limit, if its carbon can also become graphite with no barrier, which may be too easy, the precursor alone first goes on depositing at 250 °C in rev-vdW-DF2. Only bare C atoms and chains become graphite, so any other fragments can jam the face, and delay that by over 100 K."}, {"member": "Ru(Me-amd)2(CO)2", "note": "How much of it would form wasn't calculated. As the precursor lands, a ligand already lets go of much of its hold on the metal, so its binding includes that, and its first barriers aren't those of the whole molecule. Whether a search finds such a form is partly chance, and can make similar precursors' binding differ by over 2 eV. The precursor's carbon has no sink in the model's main runs, so any that stays shuts the face, and limits the growth by assumption. A lack of deposition by the precursor alone, or a window's upper end, is therefore no sign that it's stable. In the other limit, if its carbon can also become graphite with no barrier, which may be too easy, the precursor alone first goes on depositing at 175 °C in rev-vdW-DF2. Only bare C atoms and chains become graphite, so any other fragments can jam the face, and delay that by over 100 K.", "r²SCAN+rVV10": 573.0}, {"member": "Ru(MeCp)2", "note": "The cycles already deposit from 723 K in rev-vdW-DF2 (solid C), 648 K in r²SCAN+rVV10 (solid C) and 848 K in optB88-vdW (solid C), and only the favouring of that solid keeps this from counting. How much of it would form wasn't calculated. The precursor's carbon has no sink in the model's main runs, so any that stays shuts the face, and limits the growth by assumption. A lack of deposition by the precursor alone, or a window's upper end, is therefore no sign that it's stable. In the other limit, if its carbon can also become graphite with no barrier, which may be too easy, the precursor alone first goes on depositing at 375 °C in rev-vdW-DF2. Only bare C atoms and chains become graphite, so any other fragments can jam the face, and delay that by over 100 K."}, {"member": "Ru(PF3)5"}, {"member": "Ru(PhEt)(chd)", "note": "The cycles already deposit from 598 K in rev-vdW-DF2 (solid C), 598 K in r²SCAN+rVV10 (solid C) and 573 K in optB88-vdW (solid C), and only the favouring of that solid keeps this from counting. How much of it would form wasn't calculated. The precursor's carbon has no sink in the model's main runs, so any that stays shuts the face, and limits the growth by assumption. A lack of deposition by the precursor alone, or a window's upper end, is therefore no sign that it's stable. Only bare C atoms and chains become graphite, so any other fragments can jam the face, and delay that by over 100 K."}, {"member": "Ru(acac)2(CO)2", "note": "With shared crowding, 798 K. How much of it would form wasn't calculated. The precursor's carbon has no sink in the model's main runs, so any that stays shuts the face, and limits the growth by assumption. A lack of deposition by the precursor alone, or a window's upper end, is therefore no sign that it's stable. In the other limit, if its carbon can also become graphite with no barrier, which may be too easy, the precursor alone first goes on depositing at 175 °C in rev-vdW-DF2. Only bare C atoms and chains become graphite, so any other fragments can jam the face, and delay that by over 100 K.", "r²SCAN+rVV10": 573.0}, {"member": "Ru(acac)3", "note": "How much of it would form wasn't calculated. The precursor's carbon has no sink in the model's main runs, so any that stays shuts the face, and limits the growth by assumption. A lack of deposition by the precursor alone, or a window's upper end, is therefore no sign that it's stable. In the other limit, if its carbon can also become graphite with no barrier, which may be too easy, the precursor alone first goes on depositing at 175 °C in rev-vdW-DF2. Only bare C atoms and chains become graphite, so any other fragments can jam the face, and delay that by over 100 K.", "r²SCAN+rVV10": 573.0}, {"member": "Ru(chd)(CO)3", "note": "How much of it would form wasn't calculated. The precursor's carbon has no sink in the model's main runs, so any that stays shuts the face, and limits the growth by assumption. A lack of deposition by the precursor alone, or a window's upper end, is therefore no sign that it's stable. In the other limit, if its carbon can also become graphite with no barrier, which may be too easy, the precursor alone first goes on depositing at 100 °C in rev-vdW-DF2. Only bare C atoms and chains become graphite, so any other fragments can jam the face, and delay that by over 100 K. "}, {"member": "Ru(cod)(CO)3", "note": "The cycles already deposit from 673 K in rev-vdW-DF2 (solid C), 648 K in r²SCAN+rVV10 (solid C), 648 K in optB88-vdW (solid C) and 673 K in RPBE (solid C), and only the favouring of that solid keeps this from counting. How much of it would form wasn't calculated. The precursor's carbon has no sink in the model's main runs, so any that stays shuts the face, and limits the growth by assumption. A lack of deposition by the precursor alone, or a window's upper end, is therefore no sign that it's stable. In the other limit, if its carbon can also become graphite with no barrier, which may be too easy, the precursor alone first goes on depositing at 325 °C in rev-vdW-DF2. Only bare C atoms and chains become graphite, so any other fragments can jam the face, and delay that by over 100 K. At 350 °C in r²SCAN+rVV10; 350 °C in optB88-vdW the cycles don't settle, but swing, and their mean is given. Such swings need the model's uniform layer, and may not be real."}, {"member": "Ru(cymene)(chd)", "note": "The cycles already deposit from 723 K in rev-vdW-DF2 (solid C), 598 K in r²SCAN+rVV10 (solid C) and 648 K in optB88-vdW (solid C), and only the favouring of that solid keeps this from counting. How much of it would form wasn't calculated. The precursor's carbon has no sink in the model's main runs, so any that stays shuts the face, and limits the growth by assumption. A lack of deposition by the precursor alone, or a window's upper end, is therefore no sign that it's stable. In the other limit, if its carbon can also become graphite with no barrier, which may be too easy, the precursor alone first goes on depositing at 250 °C in rev-vdW-DF2. Only bare C atoms and chains become graphite, so any other fragments can jam the face, and delay that by over 100 K."}, {"member": "Ru(cymene)(tmm)", "note": "The cycles already deposit from 648 K in rev-vdW-DF2 (solid C), 573 K in r²SCAN+rVV10 (solid C) and 573 K in optB88-vdW (solid C), and only the favouring of that solid keeps this from counting. How much of it would form wasn't calculated. The precursor's carbon has no sink in the model's main runs, so any that stays shuts the face, and limits the growth by assumption. A lack of deposition by the precursor alone, or a window's upper end, is therefore no sign that it's stable. In the other limit, if its carbon can also become graphite with no barrier, which may be too easy, the precursor alone first goes on depositing at 250 °C in rev-vdW-DF2. Only bare C atoms and chains become graphite, so any other fragments can jam the face, and delay that by over 100 K.", "r²SCAN+rVV10": 673.0}, {"member": "Ru(dmbd)(CO)3", "note": "How much of it would form wasn't calculated. The precursor's carbon has no sink in the model's main runs, so any that stays shuts the face, and limits the growth by assumption. A lack of deposition by the precursor alone, or a window's upper end, is therefore no sign that it's stable. In the other limit, if its carbon can also become graphite with no barrier, which may be too easy, the precursor alone first goes on depositing at 275 °C in rev-vdW-DF2. Only bare C atoms and chains become graphite, so any other fragments can jam the face, and delay that by over 100 K.", "r²SCAN+rVV10": 573.0}, {"member": "Ru(dmpd)2", "note": "With shared crowding, 723 K. How much of it would form wasn't calculated. The precursor's carbon has no sink in the model's main runs, so any that stays shuts the face, and limits the growth by assumption. A lack of deposition by the precursor alone, or a window's upper end, is therefore no sign that it's stable. Only bare C atoms and chains become graphite, so any other fragments can jam the face, and delay that by over 100 K.", "r²SCAN+rVV10": 573.0}, {"member": "Ru(hfac)2(CO)2", "note": "With shared crowding, 798 K. How much of it would form wasn't calculated. The precursor's carbon has no sink in the model's main runs, so any that stays shuts the face, and limits the growth by assumption. A lack of deposition by the precursor alone, or a window's upper end, is therefore no sign that it's stable. In the other limit, if its carbon can also become graphite with no barrier, which may be too easy, the precursor alone still stops up to 650 °C in rev-vdW-DF2. Other residues, or fragments that don't reach bare C, can still shut the face, so that is no sign of stability either.", "r²SCAN+rVV10": 573.0}, {"member": "Ru(tmm)(CO)3", "note": "How much of it would form wasn't calculated. The precursor's carbon has no sink in the model's main runs, so any that stays shuts the face, and limits the growth by assumption. A lack of deposition by the precursor alone, or a window's upper end, is therefore no sign that it's stable. Only bare C atoms and chains become graphite, so any other fragments can jam the face, and delay that by over 100 K. ", "r²SCAN+rVV10": 598.0}, {"member": "Ru3(CO)12", "note": "With shared crowding, 498 K. How much of it would form wasn't calculated. The precursor's carbon has no sink in the model's main runs, so any that stays shuts the face, and limits the growth by assumption. A lack of deposition by the precursor alone, or a window's upper end, is therefore no sign that it's stable. In the other limit, if its carbon can also become graphite with no barrier, which may be too easy, the precursor alone first goes on depositing at 100 °C in rev-vdW-DF2. Only bare C atoms and chains become graphite, so any other fragments can jam the face, and delay that by over 100 K."}, {"member": "RuCl4", "note": "RuCl3 (which is assumed to be as volatile as RuI3) leaves as fast as its vapour pressure in the model allows at 400 to 575 °C in rev-vdW-DF2; 350 to 600 °C in r²SCAN+rVV10; 425 to 625 °C in optB88-vdW. That rate is an upper bound, and the pressure can be several powers of ten off, so any etching, onset or end of growth there is unsure. Each functional takes free RuCl4 at its own lowest spin, with 0 unpaired electrons in rev-vdW-DF2, but 4 in r²SCAN+rVV10. On the face they all began from rev-vdW-DF2's spin, so one that favours another may bind it too weakly, by up to several tenths of an eV.", "rev-vdW-DF2": 448.0, "r²SCAN+rVV10": 473.0, "optB88-vdW": 423.0}, {"member": "RuCp2", "note": "The cycles already deposit from 698 K in rev-vdW-DF2 (solid C), 648 K in r²SCAN+rVV10 (solid C) and 673 K in optB88-vdW (solid C), and only the favouring of that solid keeps this from counting. How much of it would form wasn't calculated. The precursor's carbon has no sink in the model's main runs, so any that stays shuts the face, and limits the growth by assumption. A lack of deposition by the precursor alone, or a window's upper end, is therefore no sign that it's stable. In the other limit, if its carbon can also become graphite with no barrier, which may be too easy, the precursor alone first goes on depositing at 375 °C in rev-vdW-DF2. Only bare C atoms and chains become graphite, so any other fragments can jam the face, and delay that by over 100 K. At 350 °C in rev-vdW-DF2; 350 °C in r²SCAN+rVV10; 350 to 375 °C in optB88-vdW the cycles don't settle, but swing, and their mean is given. Such swings need the model's uniform layer, and may not be real."}, {"member": "RuF5", "note": "With shared crowding, 398 K. At 175 °C rev-vdW-DF2 favours solid C after RuF5, by 1.57 eV an atom; and C after CH3CH2I, by 1.41 eV an atom. The model keeps such atoms on top, for another dose to remove, so a real film may be less pure, or that solid. That rate is an upper bound, and the pressure can be several powers of ten off, so any etching, onset or end of growth there is unsure. Up to 400 °C the film is etched as RuF4 (which is assumed to be as volatile as RhF4) in only some functionals (400 °C in RPBE), so that may be their error.", "r²SCAN+rVV10": 348.0, "optB88-vdW": 348.0}, {"member": "RuH2(PF3)4", "note": "With shared crowding, 748 K. How much of it would form wasn't calculated. ", "rev-vdW-DF2": 598.0, "r²SCAN+rVV10": 398.0, "optB88-vdW": 523.0}, {"member": "RuO4", "note": "With shared crowding, 523 K. The cycles already deposit from 423 K in optB88-vdW (solid RuO2), and only the favouring of that solid keeps this from counting. How much of it would form wasn't calculated. At 275 °C rev-vdW-DF2 favours solid RuO2 after RuO4, by 0.18 eV an atom; and RuO2 after CH3CH2I, by 0.15 eV an atom. The model keeps such atoms on top, for another dose to remove, so a real film may be less pure, or that solid. RuO3 leaves as fast as its vapour pressure in the model allows at 425 to 650 °C in rev-vdW-DF2; 625 to 650 °C in r²SCAN+rVV10; 450 to 650 °C in optB88-vdW. That rate is an upper bound, and the pressure can be several powers of ten off, so any etching, onset or end of growth there is unsure.", "rev-vdW-DF2": 423.0, "optB88-vdW": 448.0}, {"member": "RuOF4", "note": "At 375 °C rev-vdW-DF2 favours solid RuO2 after RuOF4, by 0.37 eV an atom; and RuO2 after CH3CH2I, by 0.32 eV an atom. The model keeps such atoms on top, for another dose to remove, so a real film may be less pure, or that solid. That rate is an upper bound, and the pressure can be several powers of ten off, so any etching, onset or end of growth there is unsure. Such swings need the model's uniform layer, and may not be real. Up to 400 °C the film is etched as RuF4 (which is assumed to be as volatile as RhF4) in only some functionals (325 to 400 °C in RPBE), so that may be their error.", "r²SCAN+rVV10": 448.0, "optB88-vdW": 423.0}, {"member": "[RuCl2(CO)3]2", "note": "With shared crowding, 523 K. The precursor's carbon has no sink in the model's main runs, so any that stays shuts the face, and limits the growth by assumption. A lack of deposition by the precursor alone, or a window's upper end, is therefore no sign that it's stable. Only bare C atoms and chains become graphite, so any other fragments can jam the face, and delay that by over 100 K. RuCl3 (which is assumed to be as volatile as RuI3) leaves as fast as its vapour pressure in the model allows at 425 to 475 °C in rev-vdW-DF2; 375 to 550 °C in r²SCAN+rVV10; 425 to 525 °C in optB88-vdW. That rate is an upper bound, and the pressure can be several powers of ten off, so any etching, onset or end of growth there is unsure.", "rev-vdW-DF2": 398.0, "r²SCAN+rVV10": 448.0, "optB88-vdW": 398.0}]}, {"quantity": "the lowest temperature at which the precursor by itself goes on depositing its metal, or a carbide, nitride, oxide or phosphide of it, in K", "methods_and_checks": ["Our own mean-field simulations of thermal ALD on one face of the film, every 25 °C from 50 to 650 °C, with rate constants from plane-wave DFT: rev-vdW-DF2's structures and vibrations, and each functional's single points. Doses are 10 Pa of the precursor for 2 s and 100 Pa of each co-reactant for 10 s. optB88-vdW is close kin to rev-vdW-DF2, and RPBE has no dispersion, which can give a molecule a false barrier to landing. The model has only the film's own surface and buries free carbon only where a quantity says so, so it can miss the decomposition that ends a real window. It assumes that by-products never return, so that an uphill cycle can run, that a dose of Si or B limits itself, and that just one layer of a compound film can react in a cycle, and mixes freely. It also assumes that H and a co-reactant's own species don't crowd the precursor's, though in DFT's layers they do. Many windows rest on that, so a note gives rev-vdW-DF2's value with shared crowding where it differs. Each cycle has its own list of steps, whose choice can change a carbon-bearing precursor's growth hundreds of times, and decide whether there is any. A full layer can jam, since a step's products need their whole size in it, which can give a false lack of growth. Growth counts as the film's where it's near its composition, the precursor doesn't go on depositing with its residues, and no one foreign solid stays favoured, with over one atom a nm² of its foreign elements on the face, through all the doses (in unlimited growth, the precursor's) of the last cycle, or of most of the last ones where they swing. One usually is after some dose, so a real film may be impure. Growth doesn't count as self-limited where a longer dose of the precursor, or of a co-reactant with Al or Zn, was found to raise the deposit steeply, to several layers. All four functionals put every checked deposition from a halide, a carbonyl or RuO4 too far uphill, by about half of its enthalpy's mean size, so a lack of growth, or etching, may be false even where they agree. This model missed our pass mark against published processes (70% of each outcome right, and temperatures within 50 K, better than guessing their median and 75% in order). So did an earlier version, whose cases guided its changes. It ran at its own doses, on flat faces, and is fitted to no case, but wasn't built blind to any. Growth counted, self-limited or not, at any temperature that the paper tried, unless one foreign solid stayed favoured. The figures are rev-vdW-DF2's. Its new cases are too few for a pass. Of 6 processes that grew the metal, it grew it in 3, but all of those are just old cases with one more dose. In 6 that grew an oxide or a nitride, it grew no metal, but nothing else either. For 7 precursors, its temperatures of decomposition were a mean 219 K from the published ones (42% of the absolute temperature; +162 K with its sign), or 120 K (23%; +40 K) if their carbon can become graphite, against 85 K for guessing their median. Many of the published ones are only upper bounds, and one is disputed. On the old cases, which are no test of the changes, it grew the metal in 19 of the 24 that did (RPBE in 4, and rev-vdW-DF2 in 2 if every adsorbate crowds every other), and wrongly in 3 of the 11 that didn't. It was off by 78 K (16%; +58 K) in 18 lowest reported temperatures of growth, against 47 K for guessing, and by 267 K (50%; +255 K) in 8 of decomposition, or 126 K (24%; +37 K) with graphite, against 86 K. Temperatures outside 50 to 650 °C count as those ends, and without graphite 9 of the 15 precursors didn't decompose below 650 °C. Most of the processes that grew the metal burn the ligands of Ru, Rh or Ir, and none confirms the model's growth from a chloride, or of a silicide or an aluminide. The model also missed our pass mark on published processes for Co, Cu, Ni, Pt, W and four nitrides, with no silicide or aluminide among them. They were listed beforehand, but the model was then changed after runs on closely related cycles, and a few weren't calculated. In rev-vdW-DF2 it grew the metal in 13 of 15 that did (7 if every adsorbate crowds every other, and 4 in RPBE), though two of those were only a Cu precursor's own decomposition. The count stayed at 13 until more of nitrogen's steps were added, which made it 14, but that came after these results had been seen, so the gain is no test. It grew the metal in just 2 of 12 more that had been set aside as poorer tests. It grew a conducting nitride in 2 of 10 that did, and only from 450 °C. Of 28 that gave an oxide, another nitride or nothing, it wrongly grew the conductor in 11 (4 with that crowding), and nothing in 14. With O₂ or O₃ as the only co-reactant, all 12 processes of Co, Cu, Ni and W really gave oxides, but it gave the metal in 7. It was off by a mean 122 K (23% of the absolute temperature; +89 K with its sign) in 11 lowest reported temperatures of growth, most of all on the nitrides, against 79 K for guessing their median. In 11 temperatures of decomposition, many only bounds and none on Cu or Ni, it was off by 264 K (51%; +264 K), or 135 K (26%; +84 K) with graphite, against 66 K. Those figures count as 650 °C the 2 that didn't grow below that, and the 7 that didn't decompose (1 with graphite)."], "members": [{"member": "Ru(C2H5)Cp(CO)2", "note": "No temperature can be given in rev-vdW-DF2, r²SCAN+rVV10, optB88-vdW and RPBE. The precursor's carbon has no sink in the model's main runs, so any that stays shuts the face, and limits the growth by assumption. A lack of deposition by the precursor alone, or a window's upper end, is therefore no sign that it's stable. In the other limit, if its carbon can also become graphite with no barrier, which may be too easy, the precursor alone first goes on depositing at 375 °C in rev-vdW-DF2. Only bare C atoms and chains become graphite, so any other fragments can jam the face, and delay that by over 100 K."}, {"member": "Ru(C6H6)(chd)", "note": "No temperature can be given in RPBE. Perhaps lower in rev-vdW-DF2, r²SCAN+rVV10 and optB88-vdW. The precursor's carbon has no sink in the model's main runs, so any that stays shuts the face, and limits the growth by assumption. A lack of deposition by the precursor alone, or a window's upper end, is therefore no sign that it's stable. In the other limit, if its carbon can also become graphite with no barrier, which may be too easy, the precursor alone first goes on depositing at 50 °C in rev-vdW-DF2. Only bare C atoms and chains become graphite, so any other fragments can jam the face, and delay that by over 100 K."}, {"member": "Ru(C6H6)(tmm)", "note": "No temperature can be given in rev-vdW-DF2, r²SCAN+rVV10, optB88-vdW and RPBE. The precursor's carbon has no sink in the model's main runs, so any that stays shuts the face, and limits the growth by assumption. A lack of deposition by the precursor alone, or a window's upper end, is therefore no sign that it's stable. In the other limit, if its carbon can also become graphite with no barrier, which may be too easy, the precursor alone first goes on depositing at 275 °C in rev-vdW-DF2. Only bare C atoms and chains become graphite, so any other fragments can jam the face, and delay that by over 100 K."}, {"member": "Ru(CH2CHCH2)2(cod)", "note": "No temperature can be given in rev-vdW-DF2, r²SCAN+rVV10, optB88-vdW and RPBE. The precursor's carbon has no sink in the model's main runs, so any that stays shuts the face, and limits the growth by assumption. A lack of deposition by the precursor alone, or a window's upper end, is therefore no sign that it's stable. In the other limit, if its carbon can also become graphite with no barrier, which may be too easy, the precursor alone first goes on depositing at 350 °C in rev-vdW-DF2. Only bare C atoms and chains become graphite, so any other fragments can jam the face, and delay that by over 100 K."}, {"member": "Ru(CH2CHCHCH2)(CO)3", "note": "No temperature can be given in r²SCAN+rVV10 and RPBE. With shared crowding, 873 K. As the precursor lands, a ligand already lets go of much of its hold on the metal, so its binding includes that, and its first barriers aren't those of the whole molecule. Whether a search finds such a form is partly chance, and can make similar precursors' binding differ by over 2 eV. The precursor's carbon has no sink in the model's main runs, so any that stays shuts the face, and limits the growth by assumption. A lack of deposition by the precursor alone, or a window's upper end, is therefore no sign that it's stable. In the other limit, if its carbon can also become graphite with no barrier, which may be too easy, the precursor alone first goes on depositing at 250 °C in rev-vdW-DF2. Only bare C atoms and chains become graphite, so any other fragments can jam the face, and delay that by over 100 K.", "rev-vdW-DF2": 898.0, "optB88-vdW": 848.0}, {"member": "Ru(CH2CHCHCH2)(PhEt)", "note": "No temperature can be given in rev-vdW-DF2, r²SCAN+rVV10, optB88-vdW and RPBE. As the precursor lands, a ligand already lets go of much of its hold on the metal, so its binding includes that, and its first barriers aren't those of the whole molecule. Whether a search finds such a form is partly chance, and can make similar precursors' binding differ by over 2 eV. The precursor's carbon has no sink in the model's main runs, so any that stays shuts the face, and limits the growth by assumption. A lack of deposition by the precursor alone, or a window's upper end, is therefore no sign that it's stable. Only bare C atoms and chains become graphite, so any other fragments can jam the face, and delay that by over 100 K."}, {"member": "Ru(CH3)Cp(CO)2", "note": "No temperature can be given in rev-vdW-DF2, r²SCAN+rVV10, optB88-vdW and RPBE. The precursor's carbon has no sink in the model's main runs, so any that stays shuts the face, and limits the growth by assumption. A lack of deposition by the precursor alone, or a window's upper end, is therefore no sign that it's stable. In the other limit, if its carbon can also become graphite with no barrier, which may be too easy, the precursor alone first goes on depositing at 400 °C in rev-vdW-DF2. Only bare C atoms and chains become graphite, so any other fragments can jam the face, and delay that by over 100 K."}, {"member": "Ru(CO)5", "note": "Perhaps lower in optB88-vdW and RPBE. The precursor's carbon has no sink in the model's main runs, so any that stays shuts the face, and limits the growth by assumption. A lack of deposition by the precursor alone, or a window's upper end, is therefore no sign that it's stable. In the other limit, if its carbon can also become graphite with no barrier, which may be too easy, the precursor alone first goes on depositing at 75 °C in rev-vdW-DF2. Only bare C atoms and chains become graphite, so any other fragments can jam the face, and delay that by over 100 K.", "rev-vdW-DF2": 348.0, "r²SCAN+rVV10": 398.0}, {"member": "Ru(EtCp)(dmpd)", "note": "No temperature can be given in rev-vdW-DF2, r²SCAN+rVV10, optB88-vdW and RPBE. The precursor's carbon has no sink in the model's main runs, so any that stays shuts the face, and limits the growth by assumption. A lack of deposition by the precursor alone, or a window's upper end, is therefore no sign that it's stable. In the other limit, if its carbon can also become graphite with no barrier, which may be too easy, the precursor alone first goes on depositing at 250 °C in rev-vdW-DF2. Only bare C atoms and chains become graphite, so any other fragments can jam the face, and delay that by over 100 K."}, {"member": "Ru(EtCp)2", "note": "No temperature can be given in rev-vdW-DF2, r²SCAN+rVV10, optB88-vdW and RPBE. The precursor's carbon has no sink in the model's main runs, so any that stays shuts the face, and limits the growth by assumption. A lack of deposition by the precursor alone, or a window's upper end, is therefore no sign that it's stable. In the other limit, if its carbon can also become graphite with no barrier, which may be too easy, the precursor alone first goes on depositing at 250 °C in rev-vdW-DF2. Only bare C atoms and chains become graphite, so any other fragments can jam the face, and delay that by over 100 K."}, {"member": "Ru(Me-amd)2(CO)2", "note": "No temperature can be given in rev-vdW-DF2, r²SCAN+rVV10, optB88-vdW and RPBE. As the precursor lands, a ligand already lets go of much of its hold on the metal, so its binding includes that, and its first barriers aren't those of the whole molecule. Whether a search finds such a form is partly chance, and can make similar precursors' binding differ by over 2 eV. The precursor's carbon has no sink in the model's main runs, so any that stays shuts the face, and limits the growth by assumption. A lack of deposition by the precursor alone, or a window's upper end, is therefore no sign that it's stable. In the other limit, if its carbon can also become graphite with no barrier, which may be too easy, the precursor alone first goes on depositing at 175 °C in rev-vdW-DF2. Only bare C atoms and chains become graphite, so any other fragments can jam the face, and delay that by over 100 K."}, {"member": "Ru(MeCp)2", "note": "No temperature can be given in rev-vdW-DF2, r²SCAN+rVV10, optB88-vdW and RPBE. The precursor's carbon has no sink in the model's main runs, so any that stays shuts the face, and limits the growth by assumption. A lack of deposition by the precursor alone, or a window's upper end, is therefore no sign that it's stable. In the other limit, if its carbon can also become graphite with no barrier, which may be too easy, the precursor alone first goes on depositing at 375 °C in rev-vdW-DF2. Only bare C atoms and chains become graphite, so any other fragments can jam the face, and delay that by over 100 K."}, {"member": "Ru(PF3)5", "r²SCAN+rVV10": 748.0, "optB88-vdW": 648.0}, {"member": "Ru(PhEt)(chd)", "note": "No temperature can be given in rev-vdW-DF2, r²SCAN+rVV10 and RPBE. The precursor's carbon has no sink in the model's main runs, so any that stays shuts the face, and limits the growth by assumption. A lack of deposition by the precursor alone, or a window's upper end, is therefore no sign that it's stable. Only bare C atoms and chains become graphite, so any other fragments can jam the face, and delay that by over 100 K.", "optB88-vdW": 773.0}, {"member": "Ru(acac)2(CO)2", "note": "No temperature can be given in rev-vdW-DF2, r²SCAN+rVV10, optB88-vdW and RPBE. The precursor's carbon has no sink in the model's main runs, so any that stays shuts the face, and limits the growth by assumption. A lack of deposition by the precursor alone, or a window's upper end, is therefore no sign that it's stable. In the other limit, if its carbon can also become graphite with no barrier, which may be too easy, the precursor alone first goes on depositing at 175 °C in rev-vdW-DF2. Only bare C atoms and chains become graphite, so any other fragments can jam the face, and delay that by over 100 K."}, {"member": "Ru(acac)3", "note": "No temperature can be given in rev-vdW-DF2, r²SCAN+rVV10, optB88-vdW and RPBE. The precursor's carbon has no sink in the model's main runs, so any that stays shuts the face, and limits the growth by assumption. A lack of deposition by the precursor alone, or a window's upper end, is therefore no sign that it's stable. In the other limit, if its carbon can also become graphite with no barrier, which may be too easy, the precursor alone first goes on depositing at 175 °C in rev-vdW-DF2. Only bare C atoms and chains become graphite, so any other fragments can jam the face, and delay that by over 100 K."}, {"member": "Ru(chd)(CO)3", "note": "The precursor's carbon has no sink in the model's main runs, so any that stays shuts the face, and limits the growth by assumption. A lack of deposition by the precursor alone, or a window's upper end, is therefore no sign that it's stable. In the other limit, if its carbon can also become graphite with no barrier, which may be too easy, the precursor alone first goes on depositing at 100 °C in rev-vdW-DF2. Only bare C atoms and chains become graphite, so any other fragments can jam the face, and delay that by over 100 K.", "optB88-vdW": 348.0}, {"member": "Ru(cod)(CO)3", "note": "No temperature can be given in rev-vdW-DF2, r²SCAN+rVV10 and RPBE. The precursor's carbon has no sink in the model's main runs, so any that stays shuts the face, and limits the growth by assumption. A lack of deposition by the precursor alone, or a window's upper end, is therefore no sign that it's stable. In the other limit, if its carbon can also become graphite with no barrier, which may be too easy, the precursor alone first goes on depositing at 325 °C in rev-vdW-DF2. Only bare C atoms and chains become graphite, so any other fragments can jam the face, and delay that by over 100 K.", "optB88-vdW": 923.0}, {"member": "Ru(cymene)(chd)", "note": "No temperature can be given in rev-vdW-DF2, r²SCAN+rVV10, optB88-vdW and RPBE. The precursor's carbon has no sink in the model's main runs, so any that stays shuts the face, and limits the growth by assumption. A lack of deposition by the precursor alone, or a window's upper end, is therefore no sign that it's stable. In the other limit, if its carbon can also become graphite with no barrier, which may be too easy, the precursor alone first goes on depositing at 250 °C in rev-vdW-DF2. Only bare C atoms and chains become graphite, so any other fragments can jam the face, and delay that by over 100 K."}, {"member": "Ru(cymene)(tmm)", "note": "No temperature can be given in rev-vdW-DF2, r²SCAN+rVV10, optB88-vdW and RPBE. The precursor's carbon has no sink in the model's main runs, so any that stays shuts the face, and limits the growth by assumption. A lack of deposition by the precursor alone, or a window's upper end, is therefore no sign that it's stable. In the other limit, if its carbon can also become graphite with no barrier, which may be too easy, the precursor alone first goes on depositing at 250 °C in rev-vdW-DF2. Only bare C atoms and chains become graphite, so any other fragments can jam the face, and delay that by over 100 K."}, {"member": "Ru(dmbd)(CO)3", "note": "No temperature can be given in RPBE. With shared crowding, 673 K. The precursor's carbon has no sink in the model's main runs, so any that stays shuts the face, and limits the growth by assumption. A lack of deposition by the precursor alone, or a window's upper end, is therefore no sign that it's stable. In the other limit, if its carbon can also become graphite with no barrier, which may be too easy, the precursor alone first goes on depositing at 275 °C in rev-vdW-DF2. Only bare C atoms and chains become graphite, so any other fragments can jam the face, and delay that by over 100 K.", "rev-vdW-DF2": 698.0, "r²SCAN+rVV10": 723.0, "optB88-vdW": 673.0}, {"member": "Ru(dmpd)2", "note": "No temperature can be given in rev-vdW-DF2, r²SCAN+rVV10, optB88-vdW and RPBE. The precursor's carbon has no sink in the model's main runs, so any that stays shuts the face, and limits the growth by assumption. A lack of deposition by the precursor alone, or a window's upper end, is therefore no sign that it's stable. Only bare C atoms and chains become graphite, so any other fragments can jam the face, and delay that by over 100 K."}, {"member": "Ru(hfac)2(CO)2", "note": "No temperature can be given in rev-vdW-DF2, r²SCAN+rVV10, optB88-vdW and RPBE. The precursor's carbon has no sink in the model's main runs, so any that stays shuts the face, and limits the growth by assumption. A lack of deposition by the precursor alone, or a window's upper end, is therefore no sign that it's stable. In the other limit, if its carbon can also become graphite with no barrier, which may be too easy, the precursor alone still stops up to 650 °C in rev-vdW-DF2. Other residues, or fragments that don't reach bare C, can still shut the face, so that is no sign of stability either."}, {"member": "Ru(tmm)(CO)3", "note": "No temperature can be given in RPBE. With shared crowding, 598 K. The precursor's carbon has no sink in the model's main runs, so any that stays shuts the face, and limits the growth by assumption. A lack of deposition by the precursor alone, or a window's upper end, is therefore no sign that it's stable. Only bare C atoms and chains become graphite, so any other fragments can jam the face, and delay that by over 100 K.", "r²SCAN+rVV10": 648.0, "optB88-vdW": 598.0}, {"member": "Ru3(CO)12", "note": "Perhaps lower in RPBE. The precursor's carbon has no sink in the model's main runs, so any that stays shuts the face, and limits the growth by assumption. A lack of deposition by the precursor alone, or a window's upper end, is therefore no sign that it's stable. In the other limit, if its carbon can also become graphite with no barrier, which may be too easy, the precursor alone first goes on depositing at 100 °C in rev-vdW-DF2. Only bare C atoms and chains become graphite, so any other fragments can jam the face, and delay that by over 100 K.", "r²SCAN+rVV10": 398.0, "optB88-vdW": 348.0}, {"member": "RuCl4", "note": "RuCl3 (which is assumed to be as volatile as RuI3) leaves as fast as its vapour pressure in the model allows at 400 to 575 °C in rev-vdW-DF2; 350 to 600 °C in r²SCAN+rVV10; 425 to 625 °C in optB88-vdW. That rate is an upper bound, and the pressure can be several powers of ten off, so any etching, onset or end of growth there is unsure. Each functional takes free RuCl4 at its own lowest spin, with 0 unpaired electrons in rev-vdW-DF2, but 4 in r²SCAN+rVV10. On the face they all began from rev-vdW-DF2's spin, so one that favours another may bind it too weakly, by up to several tenths of an eV.", "rev-vdW-DF2": 498.0, "r²SCAN+rVV10": 573.0, "optB88-vdW": 498.0, "RPBE": 698.0}, {"member": "RuCp2", "note": "No temperature can be given in rev-vdW-DF2, r²SCAN+rVV10, optB88-vdW and RPBE. The precursor's carbon has no sink in the model's main runs, so any that stays shuts the face, and limits the growth by assumption. A lack of deposition by the precursor alone, or a window's upper end, is therefore no sign that it's stable. In the other limit, if its carbon can also become graphite with no barrier, which may be too easy, the precursor alone first goes on depositing at 375 °C in rev-vdW-DF2. Only bare C atoms and chains become graphite, so any other fragments can jam the face, and delay that by over 100 K."}, {"member": "RuF5", "note": "That rate is an upper bound, and the pressure can be several powers of ten off, so any etching, onset or end of growth there is unsure."}, {"member": "RuH2(PF3)4", "note": "Perhaps lower in rev-vdW-DF2, r²SCAN+rVV10 and optB88-vdW."}, {"member": "RuO4", "note": "RuO3 leaves as fast as its vapour pressure in the model allows at 425 to 650 °C in rev-vdW-DF2; 625 to 650 °C in r²SCAN+rVV10; 450 to 650 °C in optB88-vdW. That rate is an upper bound, and the pressure can be several powers of ten off, so any etching, onset or end of growth there is unsure.", "r²SCAN+rVV10": 823.0, "optB88-vdW": 898.0}, {"member": "RuOF4", "note": "RuF4 (which is assumed to be as volatile as RhF4) leaves as fast as its vapour pressure in the model allows at 100 °C in rev-vdW-DF2; 175 °C in r²SCAN+rVV10. That rate is an upper bound, and the pressure can be several powers of ten off, so any etching, onset or end of growth there is unsure."}, {"member": "[RuCl2(CO)3]2", "note": "The precursor's carbon has no sink in the model's main runs, so any that stays shuts the face, and limits the growth by assumption. A lack of deposition by the precursor alone, or a window's upper end, is therefore no sign that it's stable. Only bare C atoms and chains become graphite, so any other fragments can jam the face, and delay that by over 100 K. RuCl3 (which is assumed to be as volatile as RuI3) leaves as fast as its vapour pressure in the model allows at 425 to 475 °C in rev-vdW-DF2; 375 to 550 °C in r²SCAN+rVV10; 425 to 525 °C in optB88-vdW. That rate is an upper bound, and the pressure can be several powers of ten off, so any etching, onset or end of growth there is unsure.", "rev-vdW-DF2": 573.0, "optB88-vdW": 598.0}]}, {"quantity": "the lowest temperature at which one dose of the precursor by itself leaves a C atom a nm² in broken ligands, in K", "methods_and_checks": ["Our own mean-field simulations of thermal ALD on one face of the film, every 25 °C from 50 to 650 °C, with rate constants from plane-wave DFT: rev-vdW-DF2's structures and vibrations, and each functional's single points. Doses are 10 Pa of the precursor for 2 s and 100 Pa of each co-reactant for 10 s. optB88-vdW is close kin to rev-vdW-DF2, and RPBE has no dispersion, which can give a molecule a false barrier to landing. The model has only the film's own surface and buries free carbon only where a quantity says so, so it can miss the decomposition that ends a real window. It assumes that by-products never return, so that an uphill cycle can run, that a dose of Si or B limits itself, and that just one layer of a compound film can react in a cycle, and mixes freely. It also assumes that H and a co-reactant's own species don't crowd the precursor's, though in DFT's layers they do. Many windows rest on that, so a note gives rev-vdW-DF2's value with shared crowding where it differs. Each cycle has its own list of steps, whose choice can change a carbon-bearing precursor's growth hundreds of times, and decide whether there is any. A full layer can jam, since a step's products need their whole size in it, which can give a false lack of growth. Growth counts as the film's where it's near its composition, the precursor doesn't go on depositing with its residues, and no one foreign solid stays favoured, with over one atom a nm² of its foreign elements on the face, through all the doses (in unlimited growth, the precursor's) of the last cycle, or of most of the last ones where they swing. One usually is after some dose, so a real film may be impure. Growth doesn't count as self-limited where a longer dose of the precursor, or of a co-reactant with Al or Zn, was found to raise the deposit steeply, to several layers. All four functionals put every checked deposition from a halide, a carbonyl or RuO4 too far uphill, by about half of its enthalpy's mean size, so a lack of growth, or etching, may be false even where they agree. This model missed our pass mark against published processes (70% of each outcome right, and temperatures within 50 K, better than guessing their median and 75% in order). So did an earlier version, whose cases guided its changes. It ran at its own doses, on flat faces, and is fitted to no case, but wasn't built blind to any. Growth counted, self-limited or not, at any temperature that the paper tried, unless one foreign solid stayed favoured. The figures are rev-vdW-DF2's. Its new cases are too few for a pass. Of 6 processes that grew the metal, it grew it in 3, but all of those are just old cases with one more dose. In 6 that grew an oxide or a nitride, it grew no metal, but nothing else either. For 7 precursors, its temperatures of decomposition were a mean 219 K from the published ones (42% of the absolute temperature; +162 K with its sign), or 120 K (23%; +40 K) if their carbon can become graphite, against 85 K for guessing their median. Many of the published ones are only upper bounds, and one is disputed. On the old cases, which are no test of the changes, it grew the metal in 19 of the 24 that did (RPBE in 4, and rev-vdW-DF2 in 2 if every adsorbate crowds every other), and wrongly in 3 of the 11 that didn't. It was off by 78 K (16%; +58 K) in 18 lowest reported temperatures of growth, against 47 K for guessing, and by 267 K (50%; +255 K) in 8 of decomposition, or 126 K (24%; +37 K) with graphite, against 86 K. Temperatures outside 50 to 650 °C count as those ends, and without graphite 9 of the 15 precursors didn't decompose below 650 °C. Most of the processes that grew the metal burn the ligands of Ru, Rh or Ir, and none confirms the model's growth from a chloride, or of a silicide or an aluminide. The model also missed our pass mark on published processes for Co, Cu, Ni, Pt, W and four nitrides, with no silicide or aluminide among them. They were listed beforehand, but the model was then changed after runs on closely related cycles, and a few weren't calculated. In rev-vdW-DF2 it grew the metal in 13 of 15 that did (7 if every adsorbate crowds every other, and 4 in RPBE), though two of those were only a Cu precursor's own decomposition. The count stayed at 13 until more of nitrogen's steps were added, which made it 14, but that came after these results had been seen, so the gain is no test. It grew the metal in just 2 of 12 more that had been set aside as poorer tests. It grew a conducting nitride in 2 of 10 that did, and only from 450 °C. Of 28 that gave an oxide, another nitride or nothing, it wrongly grew the conductor in 11 (4 with that crowding), and nothing in 14. With O₂ or O₃ as the only co-reactant, all 12 processes of Co, Cu, Ni and W really gave oxides, but it gave the metal in 7. It was off by a mean 122 K (23% of the absolute temperature; +89 K with its sign) in 11 lowest reported temperatures of growth, most of all on the nitrides, against 79 K for guessing their median. In 11 temperatures of decomposition, many only bounds and none on Cu or Ni, it was off by 264 K (51%; +264 K), or 135 K (26%; +84 K) with graphite, against 66 K. Those figures count as 650 °C the 2 that didn't grow below that, and the 7 that didn't decompose (1 with graphite)."], "members": [{"member": "Ru(C2H5)Cp(CO)2", "note": "Perhaps lower in rev-vdW-DF2, r²SCAN+rVV10, optB88-vdW and RPBE. The precursor's carbon has no sink in the model's main runs, so any that stays shuts the face, and limits the growth by assumption. A lack of deposition by the precursor alone, or a window's upper end, is therefore no sign that it's stable. In the other limit, if its carbon can also become graphite with no barrier, which may be too easy, the precursor alone first goes on depositing at 375 °C in rev-vdW-DF2. Only bare C atoms and chains become graphite, so any other fragments can jam the face, and delay that by over 100 K."}, {"member": "Ru(C6H6)(chd)", "note": "Perhaps lower in rev-vdW-DF2, r²SCAN+rVV10 and optB88-vdW. The precursor's carbon has no sink in the model's main runs, so any that stays shuts the face, and limits the growth by assumption. A lack of deposition by the precursor alone, or a window's upper end, is therefore no sign that it's stable. In the other limit, if its carbon can also become graphite with no barrier, which may be too easy, the precursor alone first goes on depositing at 50 °C in rev-vdW-DF2. Only bare C atoms and chains become graphite, so any other fragments can jam the face, and delay that by over 100 K."}, {"member": "Ru(C6H6)(tmm)", "note": "Perhaps lower in rev-vdW-DF2, r²SCAN+rVV10 and optB88-vdW. The precursor's carbon has no sink in the model's main runs, so any that stays shuts the face, and limits the growth by assumption. A lack of deposition by the precursor alone, or a window's upper end, is therefore no sign that it's stable. In the other limit, if its carbon can also become graphite with no barrier, which may be too easy, the precursor alone first goes on depositing at 275 °C in rev-vdW-DF2. Only bare C atoms and chains become graphite, so any other fragments can jam the face, and delay that by over 100 K."}, {"member": "Ru(CH2CHCH2)2(cod)", "note": "Perhaps lower in rev-vdW-DF2, r²SCAN+rVV10 and optB88-vdW. The precursor's carbon has no sink in the model's main runs, so any that stays shuts the face, and limits the growth by assumption. A lack of deposition by the precursor alone, or a window's upper end, is therefore no sign that it's stable. In the other limit, if its carbon can also become graphite with no barrier, which may be too easy, the precursor alone first goes on depositing at 350 °C in rev-vdW-DF2. Only bare C atoms and chains become graphite, so any other fragments can jam the face, and delay that by over 100 K."}, {"member": "Ru(CH2CHCHCH2)(CO)3", "note": "Perhaps lower in rev-vdW-DF2, r²SCAN+rVV10, optB88-vdW and RPBE. As the precursor lands, a ligand already lets go of much of its hold on the metal, so its binding includes that, and its first barriers aren't those of the whole molecule. Whether a search finds such a form is partly chance, and can make similar precursors' binding differ by over 2 eV. The precursor's carbon has no sink in the model's main runs, so any that stays shuts the face, and limits the growth by assumption. A lack of deposition by the precursor alone, or a window's upper end, is therefore no sign that it's stable. In the other limit, if its carbon can also become graphite with no barrier, which may be too easy, the precursor alone first goes on depositing at 250 °C in rev-vdW-DF2. Only bare C atoms and chains become graphite, so any other fragments can jam the face, and delay that by over 100 K."}, {"member": "Ru(CH2CHCHCH2)(PhEt)", "note": "Perhaps lower in rev-vdW-DF2, r²SCAN+rVV10, optB88-vdW and RPBE. As the precursor lands, a ligand already lets go of much of its hold on the metal, so its binding includes that, and its first barriers aren't those of the whole molecule. Whether a search finds such a form is partly chance, and can make similar precursors' binding differ by over 2 eV. The precursor's carbon has no sink in the model's main runs, so any that stays shuts the face, and limits the growth by assumption. A lack of deposition by the precursor alone, or a window's upper end, is therefore no sign that it's stable. Only bare C atoms and chains become graphite, so any other fragments can jam the face, and delay that by over 100 K."}, {"member": "Ru(CH3)Cp(CO)2", "note": "Perhaps lower in rev-vdW-DF2, r²SCAN+rVV10, optB88-vdW and RPBE. The precursor's carbon has no sink in the model's main runs, so any that stays shuts the face, and limits the growth by assumption. A lack of deposition by the precursor alone, or a window's upper end, is therefore no sign that it's stable. In the other limit, if its carbon can also become graphite with no barrier, which may be too easy, the precursor alone first goes on depositing at 400 °C in rev-vdW-DF2. Only bare C atoms and chains become graphite, so any other fragments can jam the face, and delay that by over 100 K."}, {"member": "Ru(CO)5", "note": "The precursor's carbon has no sink in the model's main runs, so any that stays shuts the face, and limits the growth by assumption. A lack of deposition by the precursor alone, or a window's upper end, is therefore no sign that it's stable. In the other limit, if its carbon can also become graphite with no barrier, which may be too easy, the precursor alone first goes on depositing at 75 °C in rev-vdW-DF2. Only bare C atoms and chains become graphite, so any other fragments can jam the face, and delay that by over 100 K.", "rev-vdW-DF2": 848.0, "r²SCAN+rVV10": 898.0, "optB88-vdW": 848.0}, {"member": "Ru(EtCp)(dmpd)", "note": "Perhaps lower in rev-vdW-DF2, r²SCAN+rVV10 and optB88-vdW. The precursor's carbon has no sink in the model's main runs, so any that stays shuts the face, and limits the growth by assumption. A lack of deposition by the precursor alone, or a window's upper end, is therefore no sign that it's stable. In the other limit, if its carbon can also become graphite with no barrier, which may be too easy, the precursor alone first goes on depositing at 250 °C in rev-vdW-DF2. Only bare C atoms and chains become graphite, so any other fragments can jam the face, and delay that by over 100 K."}, {"member": "Ru(EtCp)2", "note": "Perhaps lower in rev-vdW-DF2, r²SCAN+rVV10 and optB88-vdW. The precursor's carbon has no sink in the model's main runs, so any that stays shuts the face, and limits the growth by assumption. A lack of deposition by the precursor alone, or a window's upper end, is therefore no sign that it's stable. In the other limit, if its carbon can also become graphite with no barrier, which may be too easy, the precursor alone first goes on depositing at 250 °C in rev-vdW-DF2. Only bare C atoms and chains become graphite, so any other fragments can jam the face, and delay that by over 100 K."}, {"member": "Ru(Me-amd)2(CO)2", "note": "Perhaps lower in rev-vdW-DF2, r²SCAN+rVV10, optB88-vdW and RPBE. As the precursor lands, a ligand already lets go of much of its hold on the metal, so its binding includes that, and its first barriers aren't those of the whole molecule. Whether a search finds such a form is partly chance, and can make similar precursors' binding differ by over 2 eV. The precursor's carbon has no sink in the model's main runs, so any that stays shuts the face, and limits the growth by assumption. A lack of deposition by the precursor alone, or a window's upper end, is therefore no sign that it's stable. In the other limit, if its carbon can also become graphite with no barrier, which may be too easy, the precursor alone first goes on depositing at 175 °C in rev-vdW-DF2. Only bare C atoms and chains become graphite, so any other fragments can jam the face, and delay that by over 100 K."}, {"member": "Ru(MeCp)2", "note": "Perhaps lower in rev-vdW-DF2, r²SCAN+rVV10 and optB88-vdW. The precursor's carbon has no sink in the model's main runs, so any that stays shuts the face, and limits the growth by assumption. A lack of deposition by the precursor alone, or a window's upper end, is therefore no sign that it's stable. In the other limit, if its carbon can also become graphite with no barrier, which may be too easy, the precursor alone first goes on depositing at 375 °C in rev-vdW-DF2. Only bare C atoms and chains become graphite, so any other fragments can jam the face, and delay that by over 100 K."}, {"member": "Ru(PhEt)(chd)", "note": "Perhaps lower in rev-vdW-DF2, r²SCAN+rVV10 and optB88-vdW. The precursor's carbon has no sink in the model's main runs, so any that stays shuts the face, and limits the growth by assumption. A lack of deposition by the precursor alone, or a window's upper end, is therefore no sign that it's stable. Only bare C atoms and chains become graphite, so any other fragments can jam the face, and delay that by over 100 K."}, {"member": "Ru(acac)2(CO)2", "note": "Perhaps lower in rev-vdW-DF2, r²SCAN+rVV10 and optB88-vdW. The precursor's carbon has no sink in the model's main runs, so any that stays shuts the face, and limits the growth by assumption. A lack of deposition by the precursor alone, or a window's upper end, is therefore no sign that it's stable. In the other limit, if its carbon can also become graphite with no barrier, which may be too easy, the precursor alone first goes on depositing at 175 °C in rev-vdW-DF2. Only bare C atoms and chains become graphite, so any other fragments can jam the face, and delay that by over 100 K."}, {"member": "Ru(acac)3", "note": "Perhaps lower in rev-vdW-DF2, r²SCAN+rVV10 and optB88-vdW. The precursor's carbon has no sink in the model's main runs, so any that stays shuts the face, and limits the growth by assumption. A lack of deposition by the precursor alone, or a window's upper end, is therefore no sign that it's stable. In the other limit, if its carbon can also become graphite with no barrier, which may be too easy, the precursor alone first goes on depositing at 175 °C in rev-vdW-DF2. Only bare C atoms and chains become graphite, so any other fragments can jam the face, and delay that by over 100 K."}, {"member": "Ru(chd)(CO)3", "note": "The precursor's carbon has no sink in the model's main runs, so any that stays shuts the face, and limits the growth by assumption. A lack of deposition by the precursor alone, or a window's upper end, is therefore no sign that it's stable. In the other limit, if its carbon can also become graphite with no barrier, which may be too easy, the precursor alone first goes on depositing at 100 °C in rev-vdW-DF2. Only bare C atoms and chains become graphite, so any other fragments can jam the face, and delay that by over 100 K.", "rev-vdW-DF2": 598.0, "optB88-vdW": 573.0}, {"member": "Ru(cod)(CO)3", "note": "Perhaps lower in rev-vdW-DF2, r²SCAN+rVV10, optB88-vdW and RPBE. The precursor's carbon has no sink in the model's main runs, so any that stays shuts the face, and limits the growth by assumption. A lack of deposition by the precursor alone, or a window's upper end, is therefore no sign that it's stable. In the other limit, if its carbon can also become graphite with no barrier, which may be too easy, the precursor alone first goes on depositing at 325 °C in rev-vdW-DF2. Only bare C atoms and chains become graphite, so any other fragments can jam the face, and delay that by over 100 K."}, {"member": "Ru(cymene)(chd)", "note": "Perhaps lower in rev-vdW-DF2, r²SCAN+rVV10 and optB88-vdW. The precursor's carbon has no sink in the model's main runs, so any that stays shuts the face, and limits the growth by assumption. A lack of deposition by the precursor alone, or a window's upper end, is therefore no sign that it's stable. In the other limit, if its carbon can also become graphite with no barrier, which may be too easy, the precursor alone first goes on depositing at 250 °C in rev-vdW-DF2. Only bare C atoms and chains become graphite, so any other fragments can jam the face, and delay that by over 100 K."}, {"member": "Ru(cymene)(tmm)", "note": "Perhaps lower in rev-vdW-DF2, r²SCAN+rVV10 and optB88-vdW. The precursor's carbon has no sink in the model's main runs, so any that stays shuts the face, and limits the growth by assumption. A lack of deposition by the precursor alone, or a window's upper end, is therefore no sign that it's stable. In the other limit, if its carbon can also become graphite with no barrier, which may be too easy, the precursor alone first goes on depositing at 250 °C in rev-vdW-DF2. Only bare C atoms and chains become graphite, so any other fragments can jam the face, and delay that by over 100 K."}, {"member": "Ru(dmbd)(CO)3", "note": "Perhaps lower in rev-vdW-DF2, r²SCAN+rVV10, optB88-vdW and RPBE. The precursor's carbon has no sink in the model's main runs, so any that stays shuts the face, and limits the growth by assumption. A lack of deposition by the precursor alone, or a window's upper end, is therefore no sign that it's stable. In the other limit, if its carbon can also become graphite with no barrier, which may be too easy, the precursor alone first goes on depositing at 275 °C in rev-vdW-DF2. Only bare C atoms and chains become graphite, so any other fragments can jam the face, and delay that by over 100 K."}, {"member": "Ru(dmpd)2", "note": "Perhaps lower in rev-vdW-DF2, r²SCAN+rVV10 and optB88-vdW. The precursor's carbon has no sink in the model's main runs, so any that stays shuts the face, and limits the growth by assumption. A lack of deposition by the precursor alone, or a window's upper end, is therefore no sign that it's stable. Only bare C atoms and chains become graphite, so any other fragments can jam the face, and delay that by over 100 K."}, {"member": "Ru(hfac)2(CO)2", "note": "Perhaps lower in optB88-vdW. The precursor's carbon has no sink in the model's main runs, so any that stays shuts the face, and limits the growth by assumption. A lack of deposition by the precursor alone, or a window's upper end, is therefore no sign that it's stable. In the other limit, if its carbon can also become graphite with no barrier, which may be too easy, the precursor alone still stops up to 650 °C in rev-vdW-DF2. Other residues, or fragments that don't reach bare C, can still shut the face, so that is no sign of stability either.", "rev-vdW-DF2": 348.0}, {"member": "Ru(tmm)(CO)3", "note": "Perhaps lower in rev-vdW-DF2, r²SCAN+rVV10, optB88-vdW and RPBE. The precursor's carbon has no sink in the model's main runs, so any that stays shuts the face, and limits the growth by assumption. A lack of deposition by the precursor alone, or a window's upper end, is therefore no sign that it's stable. Only bare C atoms and chains become graphite, so any other fragments can jam the face, and delay that by over 100 K."}, {"member": "Ru3(CO)12", "note": "The precursor's carbon has no sink in the model's main runs, so any that stays shuts the face, and limits the growth by assumption. A lack of deposition by the precursor alone, or a window's upper end, is therefore no sign that it's stable. In the other limit, if its carbon can also become graphite with no barrier, which may be too easy, the precursor alone first goes on depositing at 100 °C in rev-vdW-DF2. Only bare C atoms and chains become graphite, so any other fragments can jam the face, and delay that by over 100 K.", "rev-vdW-DF2": 848.0, "r²SCAN+rVV10": 898.0, "optB88-vdW": 848.0}, {"member": "RuCp2", "note": "Perhaps lower in rev-vdW-DF2, r²SCAN+rVV10 and optB88-vdW. The precursor's carbon has no sink in the model's main runs, so any that stays shuts the face, and limits the growth by assumption. A lack of deposition by the precursor alone, or a window's upper end, is therefore no sign that it's stable. In the other limit, if its carbon can also become graphite with no barrier, which may be too easy, the precursor alone first goes on depositing at 375 °C in rev-vdW-DF2. Only bare C atoms and chains become graphite, so any other fragments can jam the face, and delay that by over 100 K."}, {"member": "[RuCl2(CO)3]2", "note": "The precursor's carbon has no sink in the model's main runs, so any that stays shuts the face, and limits the growth by assumption. A lack of deposition by the precursor alone, or a window's upper end, is therefore no sign that it's stable. Only bare C atoms and chains become graphite, so any other fragments can jam the face, and delay that by over 100 K. RuCl3 (which is assumed to be as volatile as RuI3) leaves as fast as its vapour pressure in the model allows at 425 to 475 °C in rev-vdW-DF2; 375 to 550 °C in r²SCAN+rVV10; 425 to 525 °C in optB88-vdW. That rate is an upper bound, and the pressure can be several powers of ten off, so any etching, onset or end of growth there is unsure."}]}, {"quantity": "the lowest temperature at which the precursor by itself goes on depositing if its carbon can also become graphite with no barrier, in K", "methods_and_checks": ["Our own mean-field simulations of thermal ALD on one face of the film, every 25 °C from 50 to 650 °C, with rate constants from plane-wave DFT: rev-vdW-DF2's structures and vibrations, and each functional's single points. Doses are 10 Pa of the precursor for 2 s and 100 Pa of each co-reactant for 10 s. optB88-vdW is close kin to rev-vdW-DF2, and RPBE has no dispersion, which can give a molecule a false barrier to landing. The model has only the film's own surface and buries free carbon only where a quantity says so, so it can miss the decomposition that ends a real window. It assumes that by-products never return, so that an uphill cycle can run, that a dose of Si or B limits itself, and that just one layer of a compound film can react in a cycle, and mixes freely. It also assumes that H and a co-reactant's own species don't crowd the precursor's, though in DFT's layers they do. Many windows rest on that, so a note gives rev-vdW-DF2's value with shared crowding where it differs. Each cycle has its own list of steps, whose choice can change a carbon-bearing precursor's growth hundreds of times, and decide whether there is any. A full layer can jam, since a step's products need their whole size in it, which can give a false lack of growth. Growth counts as the film's where it's near its composition, the precursor doesn't go on depositing with its residues, and no one foreign solid stays favoured, with over one atom a nm² of its foreign elements on the face, through all the doses (in unlimited growth, the precursor's) of the last cycle, or of most of the last ones where they swing. One usually is after some dose, so a real film may be impure. Growth doesn't count as self-limited where a longer dose of the precursor, or of a co-reactant with Al or Zn, was found to raise the deposit steeply, to several layers. All four functionals put every checked deposition from a halide, a carbonyl or RuO4 too far uphill, by about half of its enthalpy's mean size, so a lack of growth, or etching, may be false even where they agree. This model missed our pass mark against published processes (70% of each outcome right, and temperatures within 50 K, better than guessing their median and 75% in order). So did an earlier version, whose cases guided its changes. It ran at its own doses, on flat faces, and is fitted to no case, but wasn't built blind to any. Growth counted, self-limited or not, at any temperature that the paper tried, unless one foreign solid stayed favoured. The figures are rev-vdW-DF2's. Its new cases are too few for a pass. Of 6 processes that grew the metal, it grew it in 3, but all of those are just old cases with one more dose. In 6 that grew an oxide or a nitride, it grew no metal, but nothing else either. For 7 precursors, its temperatures of decomposition were a mean 219 K from the published ones (42% of the absolute temperature; +162 K with its sign), or 120 K (23%; +40 K) if their carbon can become graphite, against 85 K for guessing their median. Many of the published ones are only upper bounds, and one is disputed. On the old cases, which are no test of the changes, it grew the metal in 19 of the 24 that did (RPBE in 4, and rev-vdW-DF2 in 2 if every adsorbate crowds every other), and wrongly in 3 of the 11 that didn't. It was off by 78 K (16%; +58 K) in 18 lowest reported temperatures of growth, against 47 K for guessing, and by 267 K (50%; +255 K) in 8 of decomposition, or 126 K (24%; +37 K) with graphite, against 86 K. Temperatures outside 50 to 650 °C count as those ends, and without graphite 9 of the 15 precursors didn't decompose below 650 °C. Most of the processes that grew the metal burn the ligands of Ru, Rh or Ir, and none confirms the model's growth from a chloride, or of a silicide or an aluminide. The model also missed our pass mark on published processes for Co, Cu, Ni, Pt, W and four nitrides, with no silicide or aluminide among them. They were listed beforehand, but the model was then changed after runs on closely related cycles, and a few weren't calculated. In rev-vdW-DF2 it grew the metal in 13 of 15 that did (7 if every adsorbate crowds every other, and 4 in RPBE), though two of those were only a Cu precursor's own decomposition. The count stayed at 13 until more of nitrogen's steps were added, which made it 14, but that came after these results had been seen, so the gain is no test. It grew the metal in just 2 of 12 more that had been set aside as poorer tests. It grew a conducting nitride in 2 of 10 that did, and only from 450 °C. Of 28 that gave an oxide, another nitride or nothing, it wrongly grew the conductor in 11 (4 with that crowding), and nothing in 14. With O₂ or O₃ as the only co-reactant, all 12 processes of Co, Cu, Ni and W really gave oxides, but it gave the metal in 7. It was off by a mean 122 K (23% of the absolute temperature; +89 K with its sign) in 11 lowest reported temperatures of growth, most of all on the nitrides, against 79 K for guessing their median. In 11 temperatures of decomposition, many only bounds and none on Cu or Ni, it was off by 264 K (51%; +264 K), or 135 K (26%; +84 K) with graphite, against 66 K. Those figures count as 650 °C the 2 that didn't grow below that, and the 7 that didn't decompose (1 with graphite)."], "members": [{"member": "Ru(C2H5)Cp(CO)2", "note": "The precursor's carbon has no sink in the model's main runs, so any that stays shuts the face, and limits the growth by assumption. A lack of deposition by the precursor alone, or a window's upper end, is therefore no sign that it's stable. In the other limit, if its carbon can also become graphite with no barrier, which may be too easy, the precursor alone first goes on depositing at 375 °C in rev-vdW-DF2. Only bare C atoms and chains become graphite, so any other fragments can jam the face, and delay that by over 100 K.", "rev-vdW-DF2": 648.0, "r²SCAN+rVV10": 673.0, "RPBE": 573.0}, {"member": "Ru(C6H6)(chd)", "note": "No temperature can be given in RPBE. Perhaps lower in rev-vdW-DF2, r²SCAN+rVV10 and optB88-vdW. The precursor's carbon has no sink in the model's main runs, so any that stays shuts the face, and limits the growth by assumption. A lack of deposition by the precursor alone, or a window's upper end, is therefore no sign that it's stable. In the other limit, if its carbon can also become graphite with no barrier, which may be too easy, the precursor alone first goes on depositing at 50 °C in rev-vdW-DF2. Only bare C atoms and chains become graphite, so any other fragments can jam the face, and delay that by over 100 K."}, {"member": "Ru(C6H6)(tmm)", "note": "No temperature can be given in RPBE. The precursor's carbon has no sink in the model's main runs, so any that stays shuts the face, and limits the growth by assumption. A lack of deposition by the precursor alone, or a window's upper end, is therefore no sign that it's stable. In the other limit, if its carbon can also become graphite with no barrier, which may be too easy, the precursor alone first goes on depositing at 275 °C in rev-vdW-DF2. Only bare C atoms and chains become graphite, so any other fragments can jam the face, and delay that by over 100 K.", "rev-vdW-DF2": 548.0, "r²SCAN+rVV10": 523.0, "optB88-vdW": 548.0}, {"member": "Ru(CH2CHCH2)2(cod)", "note": "No temperature can be given in RPBE. The precursor's carbon has no sink in the model's main runs, so any that stays shuts the face, and limits the growth by assumption. A lack of deposition by the precursor alone, or a window's upper end, is therefore no sign that it's stable. In the other limit, if its carbon can also become graphite with no barrier, which may be too easy, the precursor alone first goes on depositing at 350 °C in rev-vdW-DF2. Only bare C atoms and chains become graphite, so any other fragments can jam the face, and delay that by over 100 K.", "r²SCAN+rVV10": 648.0, "optB88-vdW": 598.0}, {"member": "Ru(CH2CHCHCH2)(CO)3", "note": "As the precursor lands, a ligand already lets go of much of its hold on the metal, so its binding includes that, and its first barriers aren't those of the whole molecule. Whether a search finds such a form is partly chance, and can make similar precursors' binding differ by over 2 eV. The precursor's carbon has no sink in the model's main runs, so any that stays shuts the face, and limits the growth by assumption. A lack of deposition by the precursor alone, or a window's upper end, is therefore no sign that it's stable. In the other limit, if its carbon can also become graphite with no barrier, which may be too easy, the precursor alone first goes on depositing at 250 °C in rev-vdW-DF2. Only bare C atoms and chains become graphite, so any other fragments can jam the face, and delay that by over 100 K.", "rev-vdW-DF2": 523.0, "r²SCAN+rVV10": 523.0, "optB88-vdW": 523.0, "RPBE": 448.0}, {"member": "Ru(CH2CHCHCH2)(PhEt)", "note": "As the precursor lands, a ligand already lets go of much of its hold on the metal, so its binding includes that, and its first barriers aren't those of the whole molecule. Whether a search finds such a form is partly chance, and can make similar precursors' binding differ by over 2 eV. The precursor's carbon has no sink in the model's main runs, so any that stays shuts the face, and limits the growth by assumption. A lack of deposition by the precursor alone, or a window's upper end, is therefore no sign that it's stable. Only bare C atoms and chains become graphite, so any other fragments can jam the face, and delay that by over 100 K.", "rev-vdW-DF2": 473.0, "r²SCAN+rVV10": 498.0, "optB88-vdW": 523.0, "RPBE": 448.0}, {"member": "Ru(CH3)Cp(CO)2", "note": "With shared crowding, 648 K. The precursor's carbon has no sink in the model's main runs, so any that stays shuts the face, and limits the growth by assumption. A lack of deposition by the precursor alone, or a window's upper end, is therefore no sign that it's stable. In the other limit, if its carbon can also become graphite with no barrier, which may be too easy, the precursor alone first goes on depositing at 400 °C in rev-vdW-DF2. Only bare C atoms and chains become graphite, so any other fragments can jam the face, and delay that by over 100 K.", "rev-vdW-DF2": 673.0, "r²SCAN+rVV10": 723.0, "optB88-vdW": 673.0, "RPBE": 573.0}, {"member": "Ru(CO)5", "note": "Perhaps lower in optB88-vdW and RPBE. The precursor's carbon has no sink in the model's main runs, so any that stays shuts the face, and limits the growth by assumption. A lack of deposition by the precursor alone, or a window's upper end, is therefore no sign that it's stable. In the other limit, if its carbon can also become graphite with no barrier, which may be too easy, the precursor alone first goes on depositing at 75 °C in rev-vdW-DF2. Only bare C atoms and chains become graphite, so any other fragments can jam the face, and delay that by over 100 K.", "rev-vdW-DF2": 348.0, "r²SCAN+rVV10": 398.0}, {"member": "Ru(EtCp)(dmpd)", "note": "No temperature can be given in RPBE. The precursor's carbon has no sink in the model's main runs, so any that stays shuts the face, and limits the growth by assumption. A lack of deposition by the precursor alone, or a window's upper end, is therefore no sign that it's stable. In the other limit, if its carbon can also become graphite with no barrier, which may be too easy, the precursor alone first goes on depositing at 250 °C in rev-vdW-DF2. Only bare C atoms and chains become graphite, so any other fragments can jam the face, and delay that by over 100 K.", "rev-vdW-DF2": 523.0, "r²SCAN+rVV10": 548.0, "optB88-vdW": 523.0}, {"member": "Ru(EtCp)2", "note": "No temperature can be given in RPBE. With shared crowding, 548 K. The precursor's carbon has no sink in the model's main runs, so any that stays shuts the face, and limits the growth by assumption. A lack of deposition by the precursor alone, or a window's upper end, is therefore no sign that it's stable. In the other limit, if its carbon can also become graphite with no barrier, which may be too easy, the precursor alone first goes on depositing at 250 °C in rev-vdW-DF2. Only bare C atoms and chains become graphite, so any other fragments can jam the face, and delay that by over 100 K.", "rev-vdW-DF2": 523.0, "r²SCAN+rVV10": 523.0, "optB88-vdW": 523.0}, {"member": "Ru(Me-amd)2(CO)2", "note": "No temperature can be given in RPBE. As the precursor lands, a ligand already lets go of much of its hold on the metal, so its binding includes that, and its first barriers aren't those of the whole molecule. Whether a search finds such a form is partly chance, and can make similar precursors' binding differ by over 2 eV. The precursor's carbon has no sink in the model's main runs, so any that stays shuts the face, and limits the growth by assumption. A lack of deposition by the precursor alone, or a window's upper end, is therefore no sign that it's stable. In the other limit, if its carbon can also become graphite with no barrier, which may be too easy, the precursor alone first goes on depositing at 175 °C in rev-vdW-DF2. Only bare C atoms and chains become graphite, so any other fragments can jam the face, and delay that by over 100 K.", "rev-vdW-DF2": 448.0, "r²SCAN+rVV10": 473.0, "optB88-vdW": 448.0}, {"member": "Ru(MeCp)2", "note": "No temperature can be given in RPBE. The precursor's carbon has no sink in the model's main runs, so any that stays shuts the face, and limits the growth by assumption. A lack of deposition by the precursor alone, or a window's upper end, is therefore no sign that it's stable. In the other limit, if its carbon can also become graphite with no barrier, which may be too easy, the precursor alone first goes on depositing at 375 °C in rev-vdW-DF2. Only bare C atoms and chains become graphite, so any other fragments can jam the face, and delay that by over 100 K.", "rev-vdW-DF2": 648.0, "r²SCAN+rVV10": 698.0, "optB88-vdW": 648.0}, {"member": "Ru(PhEt)(chd)", "note": "No temperature can be given in RPBE. With shared crowding, 523 K. The precursor's carbon has no sink in the model's main runs, so any that stays shuts the face, and limits the growth by assumption. A lack of deposition by the precursor alone, or a window's upper end, is therefore no sign that it's stable. Only bare C atoms and chains become graphite, so any other fragments can jam the face, and delay that by over 100 K.", "rev-vdW-DF2": 498.0, "r²SCAN+rVV10": 548.0, "optB88-vdW": 498.0}, {"member": "Ru(acac)2(CO)2", "note": "No temperature can be given in RPBE. The precursor's carbon has no sink in the model's main runs, so any that stays shuts the face, and limits the growth by assumption. A lack of deposition by the precursor alone, or a window's upper end, is therefore no sign that it's stable. In the other limit, if its carbon can also become graphite with no barrier, which may be too easy, the precursor alone first goes on depositing at 175 °C in rev-vdW-DF2. Only bare C atoms and chains become graphite, so any other fragments can jam the face, and delay that by over 100 K.", "rev-vdW-DF2": 448.0, "r²SCAN+rVV10": 473.0, "optB88-vdW": 423.0}, {"member": "Ru(acac)3", "note": "No temperature can be given in RPBE. The precursor's carbon has no sink in the model's main runs, so any that stays shuts the face, and limits the growth by assumption. A lack of deposition by the precursor alone, or a window's upper end, is therefore no sign that it's stable. In the other limit, if its carbon can also become graphite with no barrier, which may be too easy, the precursor alone first goes on depositing at 175 °C in rev-vdW-DF2. Only bare C atoms and chains become graphite, so any other fragments can jam the face, and delay that by over 100 K.", "rev-vdW-DF2": 448.0, "r²SCAN+rVV10": 498.0, "optB88-vdW": 448.0}, {"member": "Ru(chd)(CO)3", "note": "The precursor's carbon has no sink in the model's main runs, so any that stays shuts the face, and limits the growth by assumption. A lack of deposition by the precursor alone, or a window's upper end, is therefore no sign that it's stable. In the other limit, if its carbon can also become graphite with no barrier, which may be too easy, the precursor alone first goes on depositing at 100 °C in rev-vdW-DF2. Only bare C atoms and chains become graphite, so any other fragments can jam the face, and delay that by over 100 K.", "optB88-vdW": 348.0}, {"member": "Ru(cod)(CO)3", "note": "The precursor's carbon has no sink in the model's main runs, so any that stays shuts the face, and limits the growth by assumption. A lack of deposition by the precursor alone, or a window's upper end, is therefore no sign that it's stable. In the other limit, if its carbon can also become graphite with no barrier, which may be too easy, the precursor alone first goes on depositing at 325 °C in rev-vdW-DF2. Only bare C atoms and chains become graphite, so any other fragments can jam the face, and delay that by over 100 K.", "rev-vdW-DF2": 598.0, "optB88-vdW": 673.0, "RPBE": 698.0}, {"member": "Ru(cymene)(chd)", "note": "No temperature can be given in RPBE. The precursor's carbon has no sink in the model's main runs, so any that stays shuts the face, and limits the growth by assumption. A lack of deposition by the precursor alone, or a window's upper end, is therefore no sign that it's stable. In the other limit, if its carbon can also become graphite with no barrier, which may be too easy, the precursor alone first goes on depositing at 250 °C in rev-vdW-DF2. Only bare C atoms and chains become graphite, so any other fragments can jam the face, and delay that by over 100 K.", "rev-vdW-DF2": 523.0, "r²SCAN+rVV10": 573.0, "optB88-vdW": 498.0}, {"member": "Ru(cymene)(tmm)", "note": "No temperature can be given in RPBE. The precursor's carbon has no sink in the model's main runs, so any that stays shuts the face, and limits the growth by assumption. A lack of deposition by the precursor alone, or a window's upper end, is therefore no sign that it's stable. In the other limit, if its carbon can also become graphite with no barrier, which may be too easy, the precursor alone first goes on depositing at 250 °C in rev-vdW-DF2. Only bare C atoms and chains become graphite, so any other fragments can jam the face, and delay that by over 100 K.", "rev-vdW-DF2": 523.0, "r²SCAN+rVV10": 573.0, "optB88-vdW": 523.0}, {"member": "Ru(dmbd)(CO)3", "note": "With shared crowding, 573 K. The precursor's carbon has no sink in the model's main runs, so any that stays shuts the face, and limits the growth by assumption. A lack of deposition by the precursor alone, or a window's upper end, is therefore no sign that it's stable. In the other limit, if its carbon can also become graphite with no barrier, which may be too easy, the precursor alone first goes on depositing at 275 °C in rev-vdW-DF2. Only bare C atoms and chains become graphite, so any other fragments can jam the face, and delay that by over 100 K.", "rev-vdW-DF2": 548.0, "r²SCAN+rVV10": 548.0, "optB88-vdW": 548.0, "RPBE": 473.0}, {"member": "Ru(dmpd)2", "note": "No temperature can be given in RPBE. The precursor's carbon has no sink in the model's main runs, so any that stays shuts the face, and limits the growth by assumption. A lack of deposition by the precursor alone, or a window's upper end, is therefore no sign that it's stable. Only bare C atoms and chains become graphite, so any other fragments can jam the face, and delay that by over 100 K.", "rev-vdW-DF2": 473.0, "r²SCAN+rVV10": 498.0, "optB88-vdW": 473.0}, {"member": "Ru(hfac)2(CO)2", "note": "No temperature can be given in rev-vdW-DF2, r²SCAN+rVV10, optB88-vdW and RPBE. The precursor's carbon has no sink in the model's main runs, so any that stays shuts the face, and limits the growth by assumption. A lack of deposition by the precursor alone, or a window's upper end, is therefore no sign that it's stable. In the other limit, if its carbon can also become graphite with no barrier, which may be too easy, the precursor alone still stops up to 650 °C in rev-vdW-DF2. Other residues, or fragments that don't reach bare C, can still shut the face, so that is no sign of stability either."}, {"member": "Ru(tmm)(CO)3", "note": "The precursor's carbon has no sink in the model's main runs, so any that stays shuts the face, and limits the growth by assumption. A lack of deposition by the precursor alone, or a window's upper end, is therefore no sign that it's stable. Only bare C atoms and chains become graphite, so any other fragments can jam the face, and delay that by over 100 K.", "rev-vdW-DF2": 573.0, "r²SCAN+rVV10": 598.0, "optB88-vdW": 573.0, "RPBE": 473.0}, {"member": "Ru3(CO)12", "note": "Perhaps lower in RPBE. The precursor's carbon has no sink in the model's main runs, so any that stays shuts the face, and limits the growth by assumption. A lack of deposition by the precursor alone, or a window's upper end, is therefore no sign that it's stable. In the other limit, if its carbon can also become graphite with no barrier, which may be too easy, the precursor alone first goes on depositing at 100 °C in rev-vdW-DF2. Only bare C atoms and chains become graphite, so any other fragments can jam the face, and delay that by over 100 K.", "r²SCAN+rVV10": 398.0, "optB88-vdW": 348.0}, {"member": "RuCp2", "note": "No temperature can be given in RPBE. The precursor's carbon has no sink in the model's main runs, so any that stays shuts the face, and limits the growth by assumption. A lack of deposition by the precursor alone, or a window's upper end, is therefore no sign that it's stable. In the other limit, if its carbon can also become graphite with no barrier, which may be too easy, the precursor alone first goes on depositing at 375 °C in rev-vdW-DF2. Only bare C atoms and chains become graphite, so any other fragments can jam the face, and delay that by over 100 K.", "rev-vdW-DF2": 648.0, "r²SCAN+rVV10": 673.0}, {"member": "[RuCl2(CO)3]2", "note": "The precursor's carbon has no sink in the model's main runs, so any that stays shuts the face, and limits the growth by assumption. A lack of deposition by the precursor alone, or a window's upper end, is therefore no sign that it's stable. Only bare C atoms and chains become graphite, so any other fragments can jam the face, and delay that by over 100 K. RuCl3 (which is assumed to be as volatile as RuI3) leaves as fast as its vapour pressure in the model allows at 425 to 475 °C in rev-vdW-DF2; 375 to 550 °C in r²SCAN+rVV10; 425 to 525 °C in optB88-vdW. That rate is an upper bound, and the pressure can be several powers of ten off, so any etching, onset or end of growth there is unsure.", "rev-vdW-DF2": 573.0, "optB88-vdW": 598.0}]}, {"quantity": "the width of the film's window of self-limited growth up to 400 °C, in K (25 for each temperature in it)", "methods_and_checks": ["Our own mean-field simulations of thermal ALD on one face of the film, every 25 °C from 50 to 650 °C, with rate constants from plane-wave DFT: rev-vdW-DF2's structures and vibrations, and each functional's single points. Doses are 10 Pa of the precursor for 2 s and 100 Pa of each co-reactant for 10 s. optB88-vdW is close kin to rev-vdW-DF2, and RPBE has no dispersion, which can give a molecule a false barrier to landing. The model has only the film's own surface and buries free carbon only where a quantity says so, so it can miss the decomposition that ends a real window. It assumes that by-products never return, so that an uphill cycle can run, that a dose of Si or B limits itself, and that just one layer of a compound film can react in a cycle, and mixes freely. It also assumes that H and a co-reactant's own species don't crowd the precursor's, though in DFT's layers they do. Many windows rest on that, so a note gives rev-vdW-DF2's value with shared crowding where it differs. Each cycle has its own list of steps, whose choice can change a carbon-bearing precursor's growth hundreds of times, and decide whether there is any. A full layer can jam, since a step's products need their whole size in it, which can give a false lack of growth. Growth counts as the film's where it's near its composition, the precursor doesn't go on depositing with its residues, and no one foreign solid stays favoured, with over one atom a nm² of its foreign elements on the face, through all the doses (in unlimited growth, the precursor's) of the last cycle, or of most of the last ones where they swing. One usually is after some dose, so a real film may be impure. Growth doesn't count as self-limited where a longer dose of the precursor, or of a co-reactant with Al or Zn, was found to raise the deposit steeply, to several layers. All four functionals put every checked deposition from a halide, a carbonyl or RuO4 too far uphill, by about half of its enthalpy's mean size, so a lack of growth, or etching, may be false even where they agree. This model missed our pass mark against published processes (70% of each outcome right, and temperatures within 50 K, better than guessing their median and 75% in order). So did an earlier version, whose cases guided its changes. It ran at its own doses, on flat faces, and is fitted to no case, but wasn't built blind to any. Growth counted, self-limited or not, at any temperature that the paper tried, unless one foreign solid stayed favoured. The figures are rev-vdW-DF2's. Its new cases are too few for a pass. Of 6 processes that grew the metal, it grew it in 3, but all of those are just old cases with one more dose. In 6 that grew an oxide or a nitride, it grew no metal, but nothing else either. For 7 precursors, its temperatures of decomposition were a mean 219 K from the published ones (42% of the absolute temperature; +162 K with its sign), or 120 K (23%; +40 K) if their carbon can become graphite, against 85 K for guessing their median. Many of the published ones are only upper bounds, and one is disputed. On the old cases, which are no test of the changes, it grew the metal in 19 of the 24 that did (RPBE in 4, and rev-vdW-DF2 in 2 if every adsorbate crowds every other), and wrongly in 3 of the 11 that didn't. It was off by 78 K (16%; +58 K) in 18 lowest reported temperatures of growth, against 47 K for guessing, and by 267 K (50%; +255 K) in 8 of decomposition, or 126 K (24%; +37 K) with graphite, against 86 K. Temperatures outside 50 to 650 °C count as those ends, and without graphite 9 of the 15 precursors didn't decompose below 650 °C. Most of the processes that grew the metal burn the ligands of Ru, Rh or Ir, and none confirms the model's growth from a chloride, or of a silicide or an aluminide. The model also missed our pass mark on published processes for Co, Cu, Ni, Pt, W and four nitrides, with no silicide or aluminide among them. They were listed beforehand, but the model was then changed after runs on closely related cycles, and a few weren't calculated. In rev-vdW-DF2 it grew the metal in 13 of 15 that did (7 if every adsorbate crowds every other, and 4 in RPBE), though two of those were only a Cu precursor's own decomposition. The count stayed at 13 until more of nitrogen's steps were added, which made it 14, but that came after these results had been seen, so the gain is no test. It grew the metal in just 2 of 12 more that had been set aside as poorer tests. It grew a conducting nitride in 2 of 10 that did, and only from 450 °C. Of 28 that gave an oxide, another nitride or nothing, it wrongly grew the conductor in 11 (4 with that crowding), and nothing in 14. With O₂ or O₃ as the only co-reactant, all 12 processes of Co, Cu, Ni and W really gave oxides, but it gave the metal in 7. It was off by a mean 122 K (23% of the absolute temperature; +89 K with its sign) in 11 lowest reported temperatures of growth, most of all on the nitrides, against 79 K for guessing their median. In 11 temperatures of decomposition, many only bounds and none on Cu or Ni, it was off by 264 K (51%; +264 K), or 135 K (26%; +84 K) with graphite, against 66 K. Those figures count as 650 °C the 2 that didn't grow below that, and the 7 that didn't decompose (1 with graphite)."], "members": [{"member": "Ru(C2H5)Cp(CO)2", "note": "The precursor's carbon has no sink in the model's main runs, so any that stays shuts the face, and limits the growth by assumption. A lack of deposition by the precursor alone, or a window's upper end, is therefore no sign that it's stable. In the other limit, if its carbon can also become graphite with no barrier, which may be too easy, the precursor alone first goes on depositing at 375 °C in rev-vdW-DF2. Only bare C atoms and chains become graphite, so any other fragments can jam the face, and delay that by over 100 K. At 325 °C in rev-vdW-DF2; 350 °C in r²SCAN+rVV10 the cycles don't settle, but swing, and their mean is given. Such swings need the model's uniform layer, and may not be real.", "rev-vdW-DF2": 0.0, "r²SCAN+rVV10": 0.0, "optB88-vdW": 0.0}, {"member": "Ru(C6H6)(chd)", "note": "The precursor's carbon has no sink in the model's main runs, so any that stays shuts the face, and limits the growth by assumption. A lack of deposition by the precursor alone, or a window's upper end, is therefore no sign that it's stable. In the other limit, if its carbon can also become graphite with no barrier, which may be too easy, the precursor alone first goes on depositing at 50 °C in rev-vdW-DF2. Only bare C atoms and chains become graphite, so any other fragments can jam the face, and delay that by over 100 K. Growth counts as self-limited at 400 to 650 °C in rev-vdW-DF2; 325 to 650 °C in r²SCAN+rVV10; 350 to 650 °C in optB88-vdW, though it's unlimited at a lower temperature. Only thresholds tell the two apart, so it may still rise in step with the dose. ", "rev-vdW-DF2": 0.0, "r²SCAN+rVV10": 0.0, "optB88-vdW": 0.0}, {"member": "Ru(C6H6)(tmm)", "note": "The precursor's carbon has no sink in the model's main runs, so any that stays shuts the face, and limits the growth by assumption. A lack of deposition by the precursor alone, or a window's upper end, is therefore no sign that it's stable. In the other limit, if its carbon can also become graphite with no barrier, which may be too easy, the precursor alone first goes on depositing at 275 °C in rev-vdW-DF2. Only bare C atoms and chains become graphite, so any other fragments can jam the face, and delay that by over 100 K. ", "rev-vdW-DF2": 0.0, "r²SCAN+rVV10": 100.0, "optB88-vdW": 0.0}, {"member": "Ru(CH2CHCH2)2(cod)", "note": "The precursor's carbon has no sink in the model's main runs, so any that stays shuts the face, and limits the growth by assumption. A lack of deposition by the precursor alone, or a window's upper end, is therefore no sign that it's stable. In the other limit, if its carbon can also become graphite with no barrier, which may be too easy, the precursor alone first goes on depositing at 350 °C in rev-vdW-DF2. Only bare C atoms and chains become graphite, so any other fragments can jam the face, and delay that by over 100 K.", "rev-vdW-DF2": 0.0, "r²SCAN+rVV10": 0.0, "optB88-vdW": 0.0}, {"member": "Ru(CH2CHCHCH2)(CO)3", "note": "As the precursor lands, a ligand already lets go of much of its hold on the metal, so its binding includes that, and its first barriers aren't those of the whole molecule. Whether a search finds such a form is partly chance, and can make similar precursors' binding differ by over 2 eV. The precursor's carbon has no sink in the model's main runs, so any that stays shuts the face, and limits the growth by assumption. A lack of deposition by the precursor alone, or a window's upper end, is therefore no sign that it's stable. In the other limit, if its carbon can also become graphite with no barrier, which may be too easy, the precursor alone first goes on depositing at 250 °C in rev-vdW-DF2. Only bare C atoms and chains become graphite, so any other fragments can jam the face, and delay that by over 100 K.", "rev-vdW-DF2": 0.0, "optB88-vdW": 0.0}, {"member": "Ru(CH2CHCHCH2)(PhEt)", "note": "As the precursor lands, a ligand already lets go of much of its hold on the metal, so its binding includes that, and its first barriers aren't those of the whole molecule. Whether a search finds such a form is partly chance, and can make similar precursors' binding differ by over 2 eV. The precursor's carbon has no sink in the model's main runs, so any that stays shuts the face, and limits the growth by assumption. A lack of deposition by the precursor alone, or a window's upper end, is therefore no sign that it's stable. Only bare C atoms and chains become graphite, so any other fragments can jam the face, and delay that by over 100 K.", "rev-vdW-DF2": 0.0, "r²SCAN+rVV10": 25.0, "optB88-vdW": 0.0}, {"member": "Ru(CH3)Cp(CO)2", "note": "The precursor's carbon has no sink in the model's main runs, so any that stays shuts the face, and limits the growth by assumption. A lack of deposition by the precursor alone, or a window's upper end, is therefore no sign that it's stable. In the other limit, if its carbon can also become graphite with no barrier, which may be too easy, the precursor alone first goes on depositing at 400 °C in rev-vdW-DF2. Only bare C atoms and chains become graphite, so any other fragments can jam the face, and delay that by over 100 K. At 375 °C in rev-vdW-DF2; 350 to 375 °C in optB88-vdW the cycles don't settle, but swing, and their mean is given. Such swings need the model's uniform layer, and may not be real.", "rev-vdW-DF2": 0.0, "r²SCAN+rVV10": 0.0, "optB88-vdW": 0.0}, {"member": "Ru(CO)5", "note": "The precursor's carbon has no sink in the model's main runs, so any that stays shuts the face, and limits the growth by assumption. A lack of deposition by the precursor alone, or a window's upper end, is therefore no sign that it's stable. In the other limit, if its carbon can also become graphite with no barrier, which may be too easy, the precursor alone first goes on depositing at 75 °C in rev-vdW-DF2. Only bare C atoms and chains become graphite, so any other fragments can jam the face, and delay that by over 100 K. Only thresholds tell the two apart, so it may still rise in step with the dose.", "rev-vdW-DF2": 0.0, "r²SCAN+rVV10": 0.0, "optB88-vdW": 0.0}, {"member": "Ru(EtCp)(dmpd)", "note": "The precursor's carbon has no sink in the model's main runs, so any that stays shuts the face, and limits the growth by assumption. A lack of deposition by the precursor alone, or a window's upper end, is therefore no sign that it's stable. In the other limit, if its carbon can also become graphite with no barrier, which may be too easy, the precursor alone first goes on depositing at 250 °C in rev-vdW-DF2. Only bare C atoms and chains become graphite, so any other fragments can jam the face, and delay that by over 100 K.", "rev-vdW-DF2": 0.0, "r²SCAN+rVV10": 0.0, "optB88-vdW": 0.0}, {"member": "Ru(EtCp)2", "note": "The precursor's carbon has no sink in the model's main runs, so any that stays shuts the face, and limits the growth by assumption. A lack of deposition by the precursor alone, or a window's upper end, is therefore no sign that it's stable. In the other limit, if its carbon can also become graphite with no barrier, which may be too easy, the precursor alone first goes on depositing at 250 °C in rev-vdW-DF2. Only bare C atoms and chains become graphite, so any other fragments can jam the face, and delay that by over 100 K.", "rev-vdW-DF2": 0.0, "r²SCAN+rVV10": 0.0, "optB88-vdW": 0.0}, {"member": "Ru(Me-amd)2(CO)2", "note": "As the precursor lands, a ligand already lets go of much of its hold on the metal, so its binding includes that, and its first barriers aren't those of the whole molecule. Whether a search finds such a form is partly chance, and can make similar precursors' binding differ by over 2 eV. The precursor's carbon has no sink in the model's main runs, so any that stays shuts the face, and limits the growth by assumption. A lack of deposition by the precursor alone, or a window's upper end, is therefore no sign that it's stable. In the other limit, if its carbon can also become graphite with no barrier, which may be too easy, the precursor alone first goes on depositing at 175 °C in rev-vdW-DF2. Only bare C atoms and chains become graphite, so any other fragments can jam the face, and delay that by over 100 K.", "rev-vdW-DF2": 0.0, "optB88-vdW": 0.0}, {"member": "Ru(MeCp)2", "note": "The precursor's carbon has no sink in the model's main runs, so any that stays shuts the face, and limits the growth by assumption. A lack of deposition by the precursor alone, or a window's upper end, is therefore no sign that it's stable. In the other limit, if its carbon can also become graphite with no barrier, which may be too easy, the precursor alone first goes on depositing at 375 °C in rev-vdW-DF2. Only bare C atoms and chains become graphite, so any other fragments can jam the face, and delay that by over 100 K.", "rev-vdW-DF2": 0.0, "r²SCAN+rVV10": 0.0, "optB88-vdW": 0.0}, {"member": "Ru(PF3)5", "rev-vdW-DF2": 0.0, "r²SCAN+rVV10": 0.0, "optB88-vdW": 0.0}, {"member": "Ru(PhEt)(chd)", "note": "With shared crowding, 25 K. The precursor's carbon has no sink in the model's main runs, so any that stays shuts the face, and limits the growth by assumption. A lack of deposition by the precursor alone, or a window's upper end, is therefore no sign that it's stable. Only bare C atoms and chains become graphite, so any other fragments can jam the face, and delay that by over 100 K.", "rev-vdW-DF2": 0.0, "r²SCAN+rVV10": 0.0, "optB88-vdW": 0.0}, {"member": "Ru(acac)2(CO)2", "note": "The precursor's carbon has no sink in the model's main runs, so any that stays shuts the face, and limits the growth by assumption. A lack of deposition by the precursor alone, or a window's upper end, is therefore no sign that it's stable. In the other limit, if its carbon can also become graphite with no barrier, which may be too easy, the precursor alone first goes on depositing at 175 °C in rev-vdW-DF2. Only bare C atoms and chains become graphite, so any other fragments can jam the face, and delay that by over 100 K.", "rev-vdW-DF2": 0.0, "optB88-vdW": 0.0}, {"member": "Ru(acac)3", "note": "The precursor's carbon has no sink in the model's main runs, so any that stays shuts the face, and limits the growth by assumption. A lack of deposition by the precursor alone, or a window's upper end, is therefore no sign that it's stable. In the other limit, if its carbon can also become graphite with no barrier, which may be too easy, the precursor alone first goes on depositing at 175 °C in rev-vdW-DF2. Only bare C atoms and chains become graphite, so any other fragments can jam the face, and delay that by over 100 K.", "rev-vdW-DF2": 0.0, "optB88-vdW": 0.0}, {"member": "Ru(chd)(CO)3", "note": "The precursor's carbon has no sink in the model's main runs, so any that stays shuts the face, and limits the growth by assumption. A lack of deposition by the precursor alone, or a window's upper end, is therefore no sign that it's stable. In the other limit, if its carbon can also become graphite with no barrier, which may be too easy, the precursor alone first goes on depositing at 100 °C in rev-vdW-DF2. Only bare C atoms and chains become graphite, so any other fragments can jam the face, and delay that by over 100 K. ", "rev-vdW-DF2": 0.0, "r²SCAN+rVV10": 0.0, "optB88-vdW": 0.0}, {"member": "Ru(cod)(CO)3", "note": "The precursor's carbon has no sink in the model's main runs, so any that stays shuts the face, and limits the growth by assumption. A lack of deposition by the precursor alone, or a window's upper end, is therefore no sign that it's stable. In the other limit, if its carbon can also become graphite with no barrier, which may be too easy, the precursor alone first goes on depositing at 325 °C in rev-vdW-DF2. Only bare C atoms and chains become graphite, so any other fragments can jam the face, and delay that by over 100 K. At 350 °C in r²SCAN+rVV10; 350 °C in optB88-vdW the cycles don't settle, but swing, and their mean is given. Such swings need the model's uniform layer, and may not be real.", "rev-vdW-DF2": 0.0, "r²SCAN+rVV10": 0.0, "optB88-vdW": 0.0}, {"member": "Ru(cymene)(chd)", "note": "The precursor's carbon has no sink in the model's main runs, so any that stays shuts the face, and limits the growth by assumption. A lack of deposition by the precursor alone, or a window's upper end, is therefore no sign that it's stable. In the other limit, if its carbon can also become graphite with no barrier, which may be too easy, the precursor alone first goes on depositing at 250 °C in rev-vdW-DF2. Only bare C atoms and chains become graphite, so any other fragments can jam the face, and delay that by over 100 K.", "rev-vdW-DF2": 0.0, "r²SCAN+rVV10": 0.0, "optB88-vdW": 0.0}, {"member": "Ru(cymene)(tmm)", "note": "The precursor's carbon has no sink in the model's main runs, so any that stays shuts the face, and limits the growth by assumption. A lack of deposition by the precursor alone, or a window's upper end, is therefore no sign that it's stable. In the other limit, if its carbon can also become graphite with no barrier, which may be too easy, the precursor alone first goes on depositing at 250 °C in rev-vdW-DF2. Only bare C atoms and chains become graphite, so any other fragments can jam the face, and delay that by over 100 K.", "rev-vdW-DF2": 0.0, "r²SCAN+rVV10": 25.0, "optB88-vdW": 0.0}, {"member": "Ru(dmbd)(CO)3", "note": "The precursor's carbon has no sink in the model's main runs, so any that stays shuts the face, and limits the growth by assumption. A lack of deposition by the precursor alone, or a window's upper end, is therefore no sign that it's stable. In the other limit, if its carbon can also become graphite with no barrier, which may be too easy, the precursor alone first goes on depositing at 275 °C in rev-vdW-DF2. Only bare C atoms and chains become graphite, so any other fragments can jam the face, and delay that by over 100 K.", "rev-vdW-DF2": 0.0, "optB88-vdW": 0.0}, {"member": "Ru(dmpd)2", "note": "The precursor's carbon has no sink in the model's main runs, so any that stays shuts the face, and limits the growth by assumption. A lack of deposition by the precursor alone, or a window's upper end, is therefore no sign that it's stable. Only bare C atoms and chains become graphite, so any other fragments can jam the face, and delay that by over 100 K.", "rev-vdW-DF2": 0.0, "optB88-vdW": 0.0}, {"member": "Ru(hfac)2(CO)2", "note": "The precursor's carbon has no sink in the model's main runs, so any that stays shuts the face, and limits the growth by assumption. A lack of deposition by the precursor alone, or a window's upper end, is therefore no sign that it's stable. In the other limit, if its carbon can also become graphite with no barrier, which may be too easy, the precursor alone still stops up to 650 °C in rev-vdW-DF2. Other residues, or fragments that don't reach bare C, can still shut the face, so that is no sign of stability either.", "rev-vdW-DF2": 0.0, "optB88-vdW": 0.0}, {"member": "Ru(tmm)(CO)3", "note": "The precursor's carbon has no sink in the model's main runs, so any that stays shuts the face, and limits the growth by assumption. A lack of deposition by the precursor alone, or a window's upper end, is therefore no sign that it's stable. Only bare C atoms and chains become graphite, so any other fragments can jam the face, and delay that by over 100 K. ", "rev-vdW-DF2": 0.0, "r²SCAN+rVV10": 100.0, "optB88-vdW": 0.0}, {"member": "Ru3(CO)12", "note": "The precursor's carbon has no sink in the model's main runs, so any that stays shuts the face, and limits the growth by assumption. A lack of deposition by the precursor alone, or a window's upper end, is therefore no sign that it's stable. In the other limit, if its carbon can also become graphite with no barrier, which may be too easy, the precursor alone first goes on depositing at 100 °C in rev-vdW-DF2. Only bare C atoms and chains become graphite, so any other fragments can jam the face, and delay that by over 100 K.", "rev-vdW-DF2": 0.0, "r²SCAN+rVV10": 0.0, "optB88-vdW": 0.0}, {"member": "RuCl4", "note": "With shared crowding, 0 K. RuCl3 (which is assumed to be as volatile as RuI3) leaves as fast as its vapour pressure in the model allows at 400 to 575 °C in rev-vdW-DF2; 350 to 600 °C in r²SCAN+rVV10; 425 to 625 °C in optB88-vdW. That rate is an upper bound, and the pressure can be several powers of ten off, so any etching, onset or end of growth there is unsure. Each functional takes free RuCl4 at its own lowest spin, with 0 unpaired electrons in rev-vdW-DF2, but 4 in r²SCAN+rVV10. On the face they all began from rev-vdW-DF2's spin, so one that favours another may bind it too weakly, by up to several tenths of an eV.", "optB88-vdW": 100.0}, {"member": "RuCp2", "note": "The precursor's carbon has no sink in the model's main runs, so any that stays shuts the face, and limits the growth by assumption. A lack of deposition by the precursor alone, or a window's upper end, is therefore no sign that it's stable. In the other limit, if its carbon can also become graphite with no barrier, which may be too easy, the precursor alone first goes on depositing at 375 °C in rev-vdW-DF2. Only bare C atoms and chains become graphite, so any other fragments can jam the face, and delay that by over 100 K. At 350 °C in rev-vdW-DF2; 350 °C in r²SCAN+rVV10; 350 to 375 °C in optB88-vdW the cycles don't settle, but swing, and their mean is given. Such swings need the model's uniform layer, and may not be real.", "rev-vdW-DF2": 0.0, "r²SCAN+rVV10": 0.0, "optB88-vdW": 0.0}, {"member": "RuF5", "note": "At 175 °C rev-vdW-DF2 favours solid C after RuF5, by 1.57 eV an atom; and C after CH3CH2I, by 1.41 eV an atom. The model keeps such atoms on top, for another dose to remove, so a real film may be less pure, or that solid. That rate is an upper bound, and the pressure can be several powers of ten off, so any etching, onset or end of growth there is unsure. Up to 400 °C the film is etched as RuF4 (which is assumed to be as volatile as RhF4) in only some functionals (400 °C in RPBE), so that may be their error."}, {"member": "RuH2(PF3)4", "rev-vdW-DF2": 0.0, "r²SCAN+rVV10": 0.0, "optB88-vdW": 0.0}, {"member": "RuO4", "note": "With shared crowding, 175 K. At 275 °C rev-vdW-DF2 favours solid RuO2 after RuO4, by 0.18 eV an atom; and RuO2 after CH3CH2I, by 0.15 eV an atom. The model keeps such atoms on top, for another dose to remove, so a real film may be less pure, or that solid. RuO3 leaves as fast as its vapour pressure in the model allows at 425 to 650 °C in rev-vdW-DF2; 625 to 650 °C in r²SCAN+rVV10; 450 to 650 °C in optB88-vdW. That rate is an upper bound, and the pressure can be several powers of ten off, so any etching, onset or end of growth there is unsure.", "rev-vdW-DF2": 275.0, "r²SCAN+rVV10": 325.0, "optB88-vdW": 250.0}, {"member": "RuOF4", "note": "At 375 °C rev-vdW-DF2 favours solid RuO2 after RuOF4, by 0.37 eV an atom; and RuO2 after CH3CH2I, by 0.32 eV an atom. The model keeps such atoms on top, for another dose to remove, so a real film may be less pure, or that solid. That rate is an upper bound, and the pressure can be several powers of ten off, so any etching, onset or end of growth there is unsure. Such swings need the model's uniform layer, and may not be real. Up to 400 °C the film is etched as RuF4 (which is assumed to be as volatile as RhF4) in only some functionals (325 to 400 °C in RPBE), so that may be their error."}, {"member": "[RuCl2(CO)3]2", "note": "With shared crowding, 50 K. The precursor's carbon has no sink in the model's main runs, so any that stays shuts the face, and limits the growth by assumption. A lack of deposition by the precursor alone, or a window's upper end, is therefore no sign that it's stable. Only bare C atoms and chains become graphite, so any other fragments can jam the face, and delay that by over 100 K. RuCl3 (which is assumed to be as volatile as RuI3) leaves as fast as its vapour pressure in the model allows at 425 to 475 °C in rev-vdW-DF2; 375 to 550 °C in r²SCAN+rVV10; 425 to 525 °C in optB88-vdW. That rate is an upper bound, and the pressure can be several powers of ten off, so any etching, onset or end of growth there is unsure."}]}]}